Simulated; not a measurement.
{"series": "Thermal ALD on Mo(110) with HCHO", "what_changes": "the metal's precursor", "about": "These values are gathered from the members' own records, and the series may have further members that aren't given here. A pair of members is compared in the methods that have both. The methods disagree on it if two put it in opposite orders, each by more than any stated margin, and it's otherwise too close to tell if one is within that margin. Signs are counted likewise. A percentage is null where the mean size is within the margin. Agreement between methods doesn't show that they're right.", "quantities": [{"quantity": "the lowest temperature at which the film grows, limited or not, in K", "methods_and_checks": ["Our own mean-field simulations of thermal ALD on one face of the film, every 25 °C from 50 to 650 °C, with rate constants from plane-wave DFT: rev-vdW-DF2's structures and vibrations, and each functional's single points. Doses are 10 Pa of the precursor for 2 s and 100 Pa of each co-reactant for 10 s. optB88-vdW is close kin to rev-vdW-DF2, and RPBE has no dispersion, which can give a molecule a false barrier to landing. The model has only the film's own surface and buries free carbon only where a quantity says so, so it can miss the decomposition that ends a real window. It assumes that by-products never return, so that an uphill cycle can run, that a dose of Si or B limits itself, and that just one layer of a compound film can react in a cycle, and mixes freely. It also assumes that H and a co-reactant's own species don't crowd the precursor's, though in DFT's layers they do. Many windows rest on that, so a note gives rev-vdW-DF2's value with shared crowding where it differs. Each cycle has its own list of steps, whose choice can change a carbon-bearing precursor's growth hundreds of times, and decide whether there is any. A full layer can jam, since a step's products need their whole size in it, which can give a false lack of growth. Growth can be very sensitive to those sizes: making one residue 7% smaller cut one cycle's a hundredfold, and giving fragments that differ only in H their own sizes, in place of one, moved some onsets by over 200 K, in several functionals alike. Growth counts as the film's where it's near its composition, the precursor doesn't go on depositing with its residues, and no one foreign solid stays favoured, with over one atom a nm² of its foreign elements on the face, through all the doses (in unlimited growth, the precursor's) of the last cycle, or of most of the last ones where they swing. One usually is after some dose, so a real film may be impure. Growth doesn't count as self-limited where a longer dose of the precursor, or of a co-reactant with Al or Zn, was found to raise the deposit steeply, to several layers. All four functionals put every checked deposition from a halide, a carbonyl or RuO4 too far uphill, by about half of its enthalpy's mean size, so a lack of growth, or etching, may be false even where they agree. This model missed our pass mark against published processes (70% of each outcome right, and temperatures within 50 K, better than guessing their median and 75% in order). So did an earlier version, whose cases guided its changes. It ran at its own doses, on flat faces, and is fitted to no case, but wasn't built blind to any. Growth counted, self-limited or not, at any temperature that the paper tried, unless one foreign solid stayed favoured. The figures are rev-vdW-DF2's. Its new cases are too few for a pass. Of 6 processes that grew the metal, it grew it in 3, but all of those are just old cases with one more dose. In 6 that grew an oxide or a nitride, it grew no metal, but nothing else either. For 7 precursors, its temperatures of decomposition were a mean 219 K from the published ones (42% of the absolute temperature; +162 K with its sign), or 120 K (23%; +40 K) if their carbon can become graphite, against 85 K for guessing their median. Many of the published ones are only upper bounds, and one is disputed. On the old cases, which are no test of the changes, it grew the metal in 19 of the 24 that did (RPBE in 4, and rev-vdW-DF2 in 2 if every adsorbate crowds every other), and wrongly in 3 of the 11 that didn't. It was off by 78 K (16%; +58 K) in 18 lowest reported temperatures of growth, against 47 K for guessing, and by 267 K (50%; +255 K) in 8 of decomposition, or 126 K (24%; +37 K) with graphite, against 86 K. Temperatures outside 50 to 650 °C count as those ends, and without graphite 9 of the 15 precursors didn't decompose below 650 °C. Most of the processes that grew the metal burn the ligands of Ru, Rh or Ir, and none confirms the model's growth from a chloride, or of a silicide or an aluminide. The model also missed our pass mark on published processes for Co, Cu, Ni, Pt, W and four nitrides, with no silicide or aluminide among them. They were listed beforehand, but the model was then changed after runs on closely related cycles, and a few weren't calculated. In rev-vdW-DF2 it grew the metal in 13 of 15 that did (7 if every adsorbate crowds every other, and 4 in RPBE), though two of those were only a Cu precursor's own decomposition. The count stayed at 13 until more of nitrogen's steps were added, which made it 14, but that came after these results had been seen, so the gain is no test. It grew the metal in just 2 of 12 more that had been set aside as poorer tests. It grew a conducting nitride in 2 of 10 that did, and only from 450 °C. Of 28 that gave an oxide, another nitride or nothing, it wrongly grew the conductor in 11 (4 with that crowding), and nothing in 14. With O₂ or O₃ as the only co-reactant, all 12 processes of Co, Cu, Ni and W really gave oxides, but it gave the metal in 7. It was off by a mean 122 K (23% of the absolute temperature; +89 K with its sign) in 11 lowest reported temperatures of growth, most of all on the nitrides, against 79 K for guessing their median. In 11 temperatures of decomposition, many only bounds and none on Cu or Ni, it was off by 264 K (51%; +264 K), or 135 K (26%; +84 K) with graphite, against 66 K. Those figures count as 650 °C the 2 that didn't grow below that, and the 7 that didn't decompose (1 with graphite)."], "members": [{"member": "Mo((CH3)3CN)2(N(CH3)2)2", "note": "None up to 923 K in rev-vdW-DF2, r²SCAN+rVV10, optB88-vdW and RPBE. The cycles already deposit from 798 K in rev-vdW-DF2 (solid MoC), 873 K in r²SCAN+rVV10 (solid MoC) and 798 K in optB88-vdW (solid MoC), and only the favouring of that solid keeps this from counting. How much of it would form wasn't calculated. The precursor's carbon has no sink in the model's main runs, so any that stays shuts the face, and limits the growth by assumption. A lack of deposition by the precursor alone, or a window's upper end, is therefore no sign that it's stable. In the other limit, if its carbon can also become graphite with no barrier, which may be too easy, the precursor alone first goes on depositing at 550 °C in rev-vdW-DF2. Only bare C atoms and chains become graphite, so any other fragments can jam the face, and delay that by over 100 K. In rev-vdW-DF2 and optB88-vdW the equations couldn't be integrated at some temperatures up to 400 °C, which count as giving no growth. Near or below the simulated amounts of O*, DFT's layers rebuild the face or react, so their saturation is unsure, and a real face may go on reacting."}, {"member": "Mo((CH3)3CN)2Cl2", "note": "None up to 923 K in r²SCAN+rVV10 and RPBE. With shared crowding, none. At 625 °C rev-vdW-DF2 favours solid MoC after Mo((CH3)3CN)2Cl2, by 0.36 eV an atom. The model keeps such atoms on top, for another dose to remove, so a real film may be less pure, or that solid. The precursor's carbon has no sink in the model's main runs, so any that stays shuts the face, and limits the growth by assumption. A lack of deposition by the precursor alone, or a window's upper end, is therefore no sign that it's stable. In the other limit, if its carbon can also become graphite with no barrier, which may be too easy, the precursor alone first goes on depositing at 625 °C in rev-vdW-DF2. Only bare C atoms and chains become graphite, so any other fragments can jam the face, and delay that by over 100 K. Near or below the simulated amounts of O*, DFT's layers rebuild the face or react, so their saturation is unsure, and a real face may go on reacting.", "rev-vdW-DF2": 898.0, "optB88-vdW": 923.0}, {"member": "Mo(C6H6)(CO)3", "note": "None up to 923 K in rev-vdW-DF2, r²SCAN+rVV10, optB88-vdW and RPBE. In optB88-vdW it may lie at a temperature above 673 K whose equations couldn't be integrated. The cycles already deposit from 773 K in optB88-vdW (solid C), and only the favouring of that solid keeps this from counting. How much of it would form wasn't calculated. The precursor's carbon has no sink in the model's main runs, so any that stays shuts the face, and limits the growth by assumption. A lack of deposition by the precursor alone, or a window's upper end, is therefore no sign that it's stable. In the other limit, if its carbon can also become graphite with no barrier, which may be too easy, the precursor alone first goes on depositing at 225 °C in rev-vdW-DF2. Only bare C atoms and chains become graphite, so any other fragments can jam the face, and delay that by over 100 K. Growth counts as self-limited at 575 to 650 °C in r²SCAN+rVV10, but may not be saturated, since at up to 100 K less the deposit rises steeply with a longer dose. Near or below the simulated amounts of O*, DFT's layers rebuild the face or react, so their saturation is unsure, and a real face may go on reacting."}, {"member": "Mo(C6H6)2", "note": "None up to 923 K in rev-vdW-DF2, r²SCAN+rVV10, optB88-vdW and RPBE. The precursor's carbon has no sink in the model's main runs, so any that stays shuts the face, and limits the growth by assumption. A lack of deposition by the precursor alone, or a window's upper end, is therefore no sign that it's stable. In the other limit, if its carbon can also become graphite with no barrier, which may be too easy, the precursor alone first goes on depositing at 150 °C in rev-vdW-DF2. Only bare C atoms and chains become graphite, so any other fragments can jam the face, and delay that by over 100 K. Near or below the simulated amounts of O*, DFT's layers rebuild the face or react, so their saturation is unsure, and a real face may go on reacting."}, {"member": "Mo(CH2CHCH2)4", "note": "None up to 923 K in rev-vdW-DF2, r²SCAN+rVV10, optB88-vdW and RPBE. The cycles already deposit from 773 K in rev-vdW-DF2 (solid C), 848 K in r²SCAN+rVV10 (solid C) and 773 K in optB88-vdW (solid C), and only the favouring of that solid keeps this from counting. How much of it would form wasn't calculated. As the precursor lands, a ligand already lets go of much of its hold on the metal, so its binding includes that, and its first barriers aren't those of the whole molecule. Whether a search finds such a form is partly chance, and can make similar precursors' binding differ by over 2 eV. The precursor's carbon has no sink in the model's main runs, so any that stays shuts the face, and limits the growth by assumption. A lack of deposition by the precursor alone, or a window's upper end, is therefore no sign that it's stable. In the other limit, if its carbon can also become graphite with no barrier, which may be too easy, the precursor alone first goes on depositing at 325 °C in rev-vdW-DF2. Only bare C atoms and chains become graphite, so any other fragments can jam the face, and delay that by over 100 K. In rev-vdW-DF2, r²SCAN+rVV10 and optB88-vdW the equations couldn't be integrated at some temperatures up to 400 °C, which count as giving no growth. Near or below the simulated amounts of O*, DFT's layers rebuild the face or react, so their saturation is unsure, and a real face may go on reacting."}, {"member": "Mo(CH2CHCH2)Cp(CO)2", "note": "None up to 923 K in rev-vdW-DF2, r²SCAN+rVV10, optB88-vdW and RPBE. The cycles already deposit from 773 K in rev-vdW-DF2 (solid C), 848 K in r²SCAN+rVV10 (solid C) and 773 K in optB88-vdW (solid C), and only the favouring of that solid keeps this from counting. How much of it would form wasn't calculated. As the precursor lands, a ligand already lets go of much of its hold on the metal, so its binding includes that, and its first barriers aren't those of the whole molecule. Whether a search finds such a form is partly chance, and can make similar precursors' binding differ by over 2 eV. The precursor's carbon has no sink in the model's main runs, so any that stays shuts the face, and limits the growth by assumption. A lack of deposition by the precursor alone, or a window's upper end, is therefore no sign that it's stable. In the other limit, if its carbon can also become graphite with no barrier, which may be too easy, the precursor alone first goes on depositing at 525 °C in rev-vdW-DF2. Only bare C atoms and chains become graphite, so any other fragments can jam the face, and delay that by over 100 K. In rev-vdW-DF2 and r²SCAN+rVV10 the equations couldn't be integrated at some temperatures up to 400 °C, which count as giving no growth. Near or below the simulated amounts of O*, DFT's layers rebuild the face or react, so their saturation is unsure, and a real face may go on reacting."}, {"member": "Mo(CH2CHCHCH2)3", "note": "None up to 923 K in rev-vdW-DF2, r²SCAN+rVV10, optB88-vdW and RPBE. The cycles already deposit from 773 K in rev-vdW-DF2 (solid C), 848 K in r²SCAN+rVV10 (solid C) and 773 K in optB88-vdW (solid C), and only the favouring of that solid keeps this from counting. How much of it would form wasn't calculated. As the precursor lands, a ligand already lets go of much of its hold on the metal, so its binding includes that, and its first barriers aren't those of the whole molecule. Whether a search finds such a form is partly chance, and can make similar precursors' binding differ by over 2 eV. The precursor's carbon has no sink in the model's main runs, so any that stays shuts the face, and limits the growth by assumption. A lack of deposition by the precursor alone, or a window's upper end, is therefore no sign that it's stable. In the other limit, if its carbon can also become graphite with no barrier, which may be too easy, the precursor alone first goes on depositing at 125 °C in rev-vdW-DF2. Only bare C atoms and chains become graphite, so any other fragments can jam the face, and delay that by over 100 K. In rev-vdW-DF2, r²SCAN+rVV10 and optB88-vdW the equations couldn't be integrated at some temperatures up to 400 °C, which count as giving no growth. Near or below the simulated amounts of O*, DFT's layers rebuild the face or react, so their saturation is unsure, and a real face may go on reacting."}, {"member": "Mo(CO)6", "note": "None up to 923 K in rev-vdW-DF2, r²SCAN+rVV10, optB88-vdW and RPBE. How much of it would form wasn't calculated. The precursor's carbon has no sink in the model's main runs, so any that stays shuts the face, and limits the growth by assumption. A lack of deposition by the precursor alone, or a window's upper end, is therefore no sign that it's stable. In the other limit, if its carbon can also become graphite with no barrier, which may be too easy, the precursor alone first goes on depositing at 125 °C in rev-vdW-DF2. Only bare C atoms and chains become graphite, so any other fragments can jam the face, and delay that by over 100 K. In rev-vdW-DF2, r²SCAN+rVV10 and optB88-vdW the equations couldn't be integrated at some temperatures up to 400 °C, which count as giving no growth. Near or below the simulated amounts of O*, DFT's layers rebuild the face or react, so their saturation is unsure, and a real face may go on reacting."}, {"member": "Mo(N(CH3)2)4", "note": "None up to 923 K in rev-vdW-DF2, r²SCAN+rVV10, optB88-vdW and RPBE. The cycles already deposit from 798 K in rev-vdW-DF2 (solid MoC), 848 K in r²SCAN+rVV10 (solid MoC) and 798 K in optB88-vdW (solid C), and only the favouring of that solid keeps this from counting. How much of it would form wasn't calculated. The precursor's carbon has no sink in the model's main runs, so any that stays shuts the face, and limits the growth by assumption. A lack of deposition by the precursor alone, or a window's upper end, is therefore no sign that it's stable. In the other limit, if its carbon can also become graphite with no barrier, which may be too easy, the precursor alone first goes on depositing at 525 °C in rev-vdW-DF2. Only bare C atoms and chains become graphite, so any other fragments can jam the face, and delay that by over 100 K. In rev-vdW-DF2, r²SCAN+rVV10 and optB88-vdW the equations couldn't be integrated at some temperatures up to 400 °C, which count as giving no growth. Near or below the simulated amounts of O*, DFT's layers rebuild the face or react, so their saturation is unsure, and a real face may go on reacting."}, {"member": "Mo(PF3)6", "note": "None up to 923 K in rev-vdW-DF2, r²SCAN+rVV10, optB88-vdW and RPBE. In rev-vdW-DF2, r²SCAN+rVV10 and optB88-vdW the equations couldn't be integrated at some temperatures up to 400 °C, which count as giving no growth. Near or below the simulated amounts of O*, DFT's layers rebuild the face or react, so their saturation is unsure, and a real face may go on reacting."}, {"member": "Mo(PhEt)2", "note": "None up to 923 K in rev-vdW-DF2, r²SCAN+rVV10, optB88-vdW and RPBE. In rev-vdW-DF2 it may lie at a temperature above 673 K whose equations couldn't be integrated. The cycles already deposit from 798 K in rev-vdW-DF2 (solid MoC), 848 K in r²SCAN+rVV10 (solid MoC) and 773 K in optB88-vdW (solid MoC), and only the favouring of that solid keeps this from counting. How much of it would form wasn't calculated. The precursor's carbon has no sink in the model's main runs, so any that stays shuts the face, and limits the growth by assumption. A lack of deposition by the precursor alone, or a window's upper end, is therefore no sign that it's stable. In the other limit, if its carbon can also become graphite with no barrier, which may be too easy, the precursor alone first goes on depositing at 200 °C in rev-vdW-DF2. Only bare C atoms and chains become graphite, so any other fragments can jam the face, and delay that by over 100 K. Near or below the simulated amounts of O*, DFT's layers rebuild the face or react, so their saturation is unsure, and a real face may go on reacting."}, {"member": "Mo(PhMe)2", "note": "None up to 923 K in rev-vdW-DF2, r²SCAN+rVV10, optB88-vdW and RPBE. The cycles already deposit from 798 K in rev-vdW-DF2 (solid C), 848 K in r²SCAN+rVV10 (solid C) and 773 K in optB88-vdW (solid C), and only the favouring of that solid keeps this from counting. How much of it would form wasn't calculated. The precursor's carbon has no sink in the model's main runs, so any that stays shuts the face, and limits the growth by assumption. A lack of deposition by the precursor alone, or a window's upper end, is therefore no sign that it's stable. In the other limit, if its carbon can also become graphite with no barrier, which may be too easy, the precursor alone first goes on depositing at 100 °C in rev-vdW-DF2. Only bare C atoms and chains become graphite, so any other fragments can jam the face, and delay that by over 100 K. Near or below the simulated amounts of O*, DFT's layers rebuild the face or react, so their saturation is unsure, and a real face may go on reacting."}, {"member": "Mo(acac)3", "note": "None up to 923 K in rev-vdW-DF2, r²SCAN+rVV10, optB88-vdW and RPBE. In rev-vdW-DF2 it may lie at a temperature above 673 K whose equations couldn't be integrated. The cycles already deposit from 798 K in rev-vdW-DF2 (solid MoC), 848 K in r²SCAN+rVV10 (solid MoC) and 798 K in optB88-vdW (solid C), and only the favouring of that solid keeps this from counting. How much of it would form wasn't calculated. As the precursor lands, a ligand already lets go of much of its hold on the metal, so its binding includes that, and its first barriers aren't those of the whole molecule. Whether a search finds such a form is partly chance, and can make similar precursors' binding differ by over 2 eV. The precursor's carbon has no sink in the model's main runs, so any that stays shuts the face, and limits the growth by assumption. A lack of deposition by the precursor alone, or a window's upper end, is therefore no sign that it's stable. In the other limit, if its carbon can also become graphite with no barrier, which may be too easy, the precursor alone first goes on depositing at 625 °C in rev-vdW-DF2. Only bare C atoms and chains become graphite, so any other fragments can jam the face, and delay that by over 100 K. In rev-vdW-DF2 the equations couldn't be integrated at some temperatures up to 400 °C, which count as giving no growth. Near or below the simulated amounts of C* and O*, DFT's layers rebuild the face or react, so their saturation is unsure, and a real face may go on reacting."}, {"member": "MoBr4", "note": "None up to 923 K in RPBE. With shared crowding, 723 K. The cycles already deposit from 723 K in rev-vdW-DF2 (solid C), 748 K in optB88-vdW (solid MoBr2) and 773 K in RPBE (solid C), and only the favouring of that solid keeps this from counting. How much of it would form wasn't calculated. At 525 °C in RPBE the deposit rises in step with the precursor's dose, though the precursor alone deposits almost nothing. That run has only the shared steps, and may crowd the precursor's own O, N or Si differently, so either result may be false. In rev-vdW-DF2 and r²SCAN+rVV10 the equations couldn't be integrated at some temperatures up to 400 °C, which count as giving no growth. Growth counts as self-limited at 550 to 575 °C in RPBE, but may not be saturated, since at up to 100 K less the deposit rises steeply with a longer dose. Near or below the simulated amounts of C*, DFT's layers rebuild the face or react, so their saturation is unsure, and a real face may go on reacting.", "rev-vdW-DF2": 798.0, "r²SCAN+rVV10": 848.0, "optB88-vdW": 773.0}, {"member": "MoCl4", "note": "None up to 923 K in r²SCAN+rVV10, optB88-vdW and RPBE. With shared crowding, none. At 525 °C rev-vdW-DF2 favours solid MoCl2 after MoCl4, by 0.07 eV an atom; and C after HCHO, by 0.76 eV an atom. The model keeps such atoms on top, for another dose to remove, so a real film may be less pure, or that solid. Near or below the simulated amounts of O*, DFT's layers rebuild the face or react, so their saturation is unsure, and a real face may go on reacting.", "rev-vdW-DF2": 798.0}, {"member": "MoCl5", "note": "None up to 923 K in r²SCAN+rVV10, optB88-vdW and RPBE. With shared crowding, none. At 550 °C rev-vdW-DF2 favours solid MoCl2 after MoCl5, by 0.29 eV an atom; and C after HCHO, by 0.73 eV an atom. The model keeps such atoms on top, for another dose to remove, so a real film may be less pure, or that solid. MoCl4 leaves as fast as its vapour pressure in the model allows at 50 °C in optB88-vdW. That rate is an upper bound, and the pressure can be several powers of ten off, so any etching, onset or end of growth there is unsure. Near or below the simulated amounts of O*, DFT's layers rebuild the face or react, so their saturation is unsure, and a real face may go on reacting.", "rev-vdW-DF2": 823.0}, {"member": "MoCp(CO)2(NO)", "note": "None up to 923 K in rev-vdW-DF2, r²SCAN+rVV10, optB88-vdW and RPBE. In rev-vdW-DF2 and optB88-vdW it may lie at a temperature above 673 K whose equations couldn't be integrated. The cycles already deposit from 773 K in rev-vdW-DF2 (solid C), 848 K in r²SCAN+rVV10 (solid C) and 773 K in optB88-vdW (solid C), and only the favouring of that solid keeps this from counting. How much of it would form wasn't calculated. The precursor's carbon has no sink in the model's main runs, so any that stays shuts the face, and limits the growth by assumption. A lack of deposition by the precursor alone, or a window's upper end, is therefore no sign that it's stable. In the other limit, if its carbon can also become graphite with no barrier, which may be too easy, the precursor alone first goes on depositing at 575 °C in rev-vdW-DF2. Only bare C atoms and chains become graphite, so any other fragments can jam the face, and delay that by over 100 K. In rev-vdW-DF2 the equations couldn't be integrated at some temperatures up to 400 °C, which count as giving no growth. Near or below the simulated amounts of C* and O*, DFT's layers rebuild the face or react, so their saturation is unsure, and a real face may go on reacting."}, {"member": "MoCp2Cl2", "note": "None up to 923 K in r²SCAN+rVV10 and RPBE. With shared crowding, none. At 550 °C rev-vdW-DF2 favours solid C after MoCp2Cl2, by 0.42 eV an atom; and MoO2 after HCHO, by 0.08 eV an atom. The model keeps such atoms on top, for another dose to remove, so a real film may be less pure, or that solid. As the precursor lands, a ligand already lets go of much of its hold on the metal, so its binding includes that, and its first barriers aren't those of the whole molecule. Whether a search finds such a form is partly chance, and can make similar precursors' binding differ by over 2 eV. The precursor's carbon has no sink in the model's main runs, so any that stays shuts the face, and limits the growth by assumption. A lack of deposition by the precursor alone, or a window's upper end, is therefore no sign that it's stable. In the other limit, if its carbon can also become graphite with no barrier, which may be too easy, the precursor alone first goes on depositing at 400 °C in rev-vdW-DF2. Only bare C atoms and chains become graphite, so any other fragments can jam the face, and delay that by over 100 K. Near or below the simulated amounts of O*, DFT's layers rebuild the face or react, so their saturation is unsure, and a real face may go on reacting.", "rev-vdW-DF2": 823.0, "optB88-vdW": 848.0}, {"member": "MoF5", "note": "None up to 923 K in rev-vdW-DF2, r²SCAN+rVV10, optB88-vdW and RPBE. In rev-vdW-DF2 and r²SCAN+rVV10 the equations couldn't be integrated at some temperatures up to 400 °C, which count as giving no growth. MoF4 leaves as fast as its vapour pressure in the model allows at 100 °C in rev-vdW-DF2; 175 to 225 °C in r²SCAN+rVV10; 150 to 175 °C in optB88-vdW. That rate is an upper bound, and the pressure can be several powers of ten off, so any etching, onset or end of growth there is unsure. Near or below the simulated amounts of C* and O*, DFT's layers rebuild the face or react, so their saturation is unsure, and a real face may go on reacting."}, {"member": "MoF6", "note": "None up to 923 K in rev-vdW-DF2, r²SCAN+rVV10, optB88-vdW and RPBE. Near or below the simulated amounts of O*, DFT's layers rebuild the face or react, so their saturation is unsure, and a real face may go on reacting."}, {"member": "MoH2(EtCp)2", "note": "None up to 923 K in rev-vdW-DF2, r²SCAN+rVV10, optB88-vdW and RPBE. With shared crowding, 923 K. The cycles already deposit from 923 K in rev-vdW-DF2 (solid C) and 898 K in optB88-vdW (solid C), and only the favouring of that solid keeps this from counting. How much of it would form wasn't calculated. As the precursor lands, a ligand already lets go of much of its hold on the metal, so its binding includes that, and its first barriers aren't those of the whole molecule. Whether a search finds such a form is partly chance, and can make similar precursors' binding differ by over 2 eV. The precursor's carbon has no sink in the model's main runs, so any that stays shuts the face, and limits the growth by assumption. A lack of deposition by the precursor alone, or a window's upper end, is therefore no sign that it's stable. In the other limit, if its carbon can also become graphite with no barrier, which may be too easy, the precursor alone first goes on depositing at 200 °C in rev-vdW-DF2. Only bare C atoms and chains become graphite, so any other fragments can jam the face, and delay that by over 100 K. Near or below the simulated amounts of O*, DFT's layers rebuild the face or react, so their saturation is unsure, and a real face may go on reacting."}, {"member": "MoH2Cp2", "note": "None up to 923 K in rev-vdW-DF2, r²SCAN+rVV10, optB88-vdW and RPBE. In rev-vdW-DF2 and optB88-vdW it may lie at a temperature above 673 K whose equations couldn't be integrated. The cycles already deposit from 798 K in rev-vdW-DF2 (solid C), 848 K in r²SCAN+rVV10 (solid C) and 773 K in optB88-vdW (solid C), and only the favouring of that solid keeps this from counting. How much of it would form wasn't calculated. As the precursor lands, a ligand already lets go of much of its hold on the metal, so its binding includes that, and its first barriers aren't those of the whole molecule. Whether a search finds such a form is partly chance, and can make similar precursors' binding differ by over 2 eV. The precursor's carbon has no sink in the model's main runs, so any that stays shuts the face, and limits the growth by assumption. A lack of deposition by the precursor alone, or a window's upper end, is therefore no sign that it's stable. In the other limit, if its carbon can also become graphite with no barrier, which may be too easy, the precursor alone first goes on depositing at 75 °C in rev-vdW-DF2. Only bare C atoms and chains become graphite, so any other fragments can jam the face, and delay that by over 100 K. In rev-vdW-DF2 the equations couldn't be integrated at some temperatures up to 400 °C, which count as giving no growth. Near or below the simulated amounts of C* and O*, DFT's layers rebuild the face or react, so their saturation is unsure, and a real face may go on reacting."}, {"member": "MoHCp(CO)3", "note": "None up to 923 K in rev-vdW-DF2, r²SCAN+rVV10, optB88-vdW and RPBE. In rev-vdW-DF2 and optB88-vdW it may lie at a temperature above 673 K whose equations couldn't be integrated. With shared crowding, 798 K. The cycles already deposit from 798 K in rev-vdW-DF2 (solid C), 848 K in r²SCAN+rVV10 (solid C) and 773 K in optB88-vdW (solid C), and only the favouring of that solid keeps this from counting. How much of it would form wasn't calculated. The precursor's carbon has no sink in the model's main runs, so any that stays shuts the face, and limits the growth by assumption. A lack of deposition by the precursor alone, or a window's upper end, is therefore no sign that it's stable. In the other limit, if its carbon can also become graphite with no barrier, which may be too easy, the precursor alone first goes on depositing at 250 °C in rev-vdW-DF2. Only bare C atoms and chains become graphite, so any other fragments can jam the face, and delay that by over 100 K. In rev-vdW-DF2 the equations couldn't be integrated at some temperatures up to 400 °C, which count as giving no growth. Near or below the simulated amounts of O*, DFT's layers rebuild the face or react, so their saturation is unsure, and a real face may go on reacting."}, {"member": "MoI4", "note": "None up to 923 K in r²SCAN+rVV10 and RPBE. With shared crowding, 673 K. How much of it would form wasn't calculated. MoI3 leaves as fast as its vapour pressure in the model allows at 400 to 425 °C in rev-vdW-DF2; 425 to 525 °C in r²SCAN+rVV10; 425 to 450 °C in optB88-vdW. That rate is an upper bound, and the pressure can be several powers of ten off, so any etching, onset or end of growth there is unsure. In rev-vdW-DF2 MoI4's dose is over 10,000 times its vapour pressure at 50 to 75 °C, so it would probably just condense there. The model doesn't let it, so any growth there may be false. Near or below the simulated amounts of O*, DFT's layers rebuild the face or react, so their saturation is unsure, and a real face may go on reacting.", "rev-vdW-DF2": 798.0, "optB88-vdW": 698.0}, {"member": "MoO2(acac)2", "note": "None up to 923 K in r²SCAN+rVV10 and RPBE. With shared crowding, none. At 600 °C rev-vdW-DF2 favours solid MoC after MoO2(acac)2, by 0.38 eV an atom; and MoO2 after HCHO, by 0.03 eV an atom. The model keeps such atoms on top, for another dose to remove, so a real film may be less pure, or that solid. The precursor's carbon has no sink in the model's main runs, so any that stays shuts the face, and limits the growth by assumption. A lack of deposition by the precursor alone, or a window's upper end, is therefore no sign that it's stable. In the other limit, if its carbon can also become graphite with no barrier, which may be too easy, the precursor alone first goes on depositing at 625 °C in rev-vdW-DF2. Only bare C atoms and chains become graphite, so any other fragments can jam the face, and delay that by over 100 K. Near or below the simulated amounts of O*, DFT's layers rebuild the face or react, so their saturation is unsure, and a real face may go on reacting.", "rev-vdW-DF2": 873.0, "optB88-vdW": 873.0}, {"member": "MoO2Br2", "note": "None up to 923 K in rev-vdW-DF2, r²SCAN+rVV10, optB88-vdW and RPBE. Near or below the simulated amounts of O*, DFT's layers rebuild the face or react, so their saturation is unsure, and a real face may go on reacting."}, {"member": "MoO2Cl2", "note": "None up to 923 K in rev-vdW-DF2, r²SCAN+rVV10, optB88-vdW and RPBE. Near or below the simulated amounts of O*, DFT's layers rebuild the face or react, so their saturation is unsure, and a real face may go on reacting."}, {"member": "MoO2F2", "note": "None up to 923 K in rev-vdW-DF2, r²SCAN+rVV10, optB88-vdW and RPBE. Near or below the simulated amounts of O*, DFT's layers rebuild the face or react, so their saturation is unsure, and a real face may go on reacting."}, {"member": "MoO2I2", "note": "None up to 923 K in rev-vdW-DF2, r²SCAN+rVV10, optB88-vdW and RPBE. In rev-vdW-DF2 MoO2I2's dose is over 10,000 times its vapour pressure at 50 to 75 °C, so it would probably just condense there. The model doesn't let it, so any growth there may be false. Near or below the simulated amounts of O*, DFT's layers rebuild the face or react, so their saturation is unsure, and a real face may go on reacting."}, {"member": "MoOCl3", "note": "None up to 923 K in rev-vdW-DF2, r²SCAN+rVV10, optB88-vdW and RPBE. MoCl3 or MoCl4 or MoOCl2 leaves as fast as its vapour pressure in the model allows at 50 to 150 and 350 to 375 °C in optB88-vdW. That rate is an upper bound, and the pressure can be several powers of ten off, so any etching, onset or end of growth there is unsure. Near or below the simulated amounts of O*, DFT's layers rebuild the face or react, so their saturation is unsure, and a real face may go on reacting."}, {"member": "MoOCl4", "note": "None up to 923 K in rev-vdW-DF2, r²SCAN+rVV10, optB88-vdW and RPBE. Near or below the simulated amounts of O*, DFT's layers rebuild the face or react, so their saturation is unsure, and a real face may go on reacting."}, {"member": "MoOF4", "note": "None up to 923 K in rev-vdW-DF2, r²SCAN+rVV10, optB88-vdW and RPBE. Near or below the simulated amounts of O*, DFT's layers rebuild the face or react, so their saturation is unsure, and a real face may go on reacting."}], "agreement": {"margin": 25.0, "all methods": {"on_each_member's_sign": {"agree": 5, "disagree": 0}, "on_each_pair's_order": {"agree": 5, "disagree": 0, "too_close_to_tell": 5}}, "optB88-vdW against rev-vdW-DF2": {"on_each_member's_sign": {"agree": 5, "disagree": 0}, "on_each_pair's_order": {"agree": 5, "disagree": 0, "too_close_to_tell": 5}, "mean_difference": -15.0, "mean_absolute_difference_as_percent_of_the_mean_size": 4.2, "mean_absolute_difference_in_changes_between_members_as_percent_of_their_mean_size": 109.1}}}, {"quantity": "the lowest temperature at which the precursor by itself goes on depositing its metal, or a carbide, nitride, oxide or phosphide of it, in K", "methods_and_checks": ["Our own mean-field simulations of thermal ALD on one face of the film, every 25 °C from 50 to 650 °C, with rate constants from plane-wave DFT: rev-vdW-DF2's structures and vibrations, and each functional's single points. Doses are 10 Pa of the precursor for 2 s and 100 Pa of each co-reactant for 10 s. optB88-vdW is close kin to rev-vdW-DF2, and RPBE has no dispersion, which can give a molecule a false barrier to landing. The model has only the film's own surface and buries free carbon only where a quantity says so, so it can miss the decomposition that ends a real window. It assumes that by-products never return, so that an uphill cycle can run, that a dose of Si or B limits itself, and that just one layer of a compound film can react in a cycle, and mixes freely. It also assumes that H and a co-reactant's own species don't crowd the precursor's, though in DFT's layers they do. Many windows rest on that, so a note gives rev-vdW-DF2's value with shared crowding where it differs. Each cycle has its own list of steps, whose choice can change a carbon-bearing precursor's growth hundreds of times, and decide whether there is any. A full layer can jam, since a step's products need their whole size in it, which can give a false lack of growth. Growth can be very sensitive to those sizes: making one residue 7% smaller cut one cycle's a hundredfold, and giving fragments that differ only in H their own sizes, in place of one, moved some onsets by over 200 K, in several functionals alike. Growth counts as the film's where it's near its composition, the precursor doesn't go on depositing with its residues, and no one foreign solid stays favoured, with over one atom a nm² of its foreign elements on the face, through all the doses (in unlimited growth, the precursor's) of the last cycle, or of most of the last ones where they swing. One usually is after some dose, so a real film may be impure. Growth doesn't count as self-limited where a longer dose of the precursor, or of a co-reactant with Al or Zn, was found to raise the deposit steeply, to several layers. All four functionals put every checked deposition from a halide, a carbonyl or RuO4 too far uphill, by about half of its enthalpy's mean size, so a lack of growth, or etching, may be false even where they agree. This model missed our pass mark against published processes (70% of each outcome right, and temperatures within 50 K, better than guessing their median and 75% in order). So did an earlier version, whose cases guided its changes. It ran at its own doses, on flat faces, and is fitted to no case, but wasn't built blind to any. Growth counted, self-limited or not, at any temperature that the paper tried, unless one foreign solid stayed favoured. The figures are rev-vdW-DF2's. Its new cases are too few for a pass. Of 6 processes that grew the metal, it grew it in 3, but all of those are just old cases with one more dose. In 6 that grew an oxide or a nitride, it grew no metal, but nothing else either. For 7 precursors, its temperatures of decomposition were a mean 219 K from the published ones (42% of the absolute temperature; +162 K with its sign), or 120 K (23%; +40 K) if their carbon can become graphite, against 85 K for guessing their median. Many of the published ones are only upper bounds, and one is disputed. On the old cases, which are no test of the changes, it grew the metal in 19 of the 24 that did (RPBE in 4, and rev-vdW-DF2 in 2 if every adsorbate crowds every other), and wrongly in 3 of the 11 that didn't. It was off by 78 K (16%; +58 K) in 18 lowest reported temperatures of growth, against 47 K for guessing, and by 267 K (50%; +255 K) in 8 of decomposition, or 126 K (24%; +37 K) with graphite, against 86 K. Temperatures outside 50 to 650 °C count as those ends, and without graphite 9 of the 15 precursors didn't decompose below 650 °C. Most of the processes that grew the metal burn the ligands of Ru, Rh or Ir, and none confirms the model's growth from a chloride, or of a silicide or an aluminide. The model also missed our pass mark on published processes for Co, Cu, Ni, Pt, W and four nitrides, with no silicide or aluminide among them. They were listed beforehand, but the model was then changed after runs on closely related cycles, and a few weren't calculated. In rev-vdW-DF2 it grew the metal in 13 of 15 that did (7 if every adsorbate crowds every other, and 4 in RPBE), though two of those were only a Cu precursor's own decomposition. The count stayed at 13 until more of nitrogen's steps were added, which made it 14, but that came after these results had been seen, so the gain is no test. It grew the metal in just 2 of 12 more that had been set aside as poorer tests. It grew a conducting nitride in 2 of 10 that did, and only from 450 °C. Of 28 that gave an oxide, another nitride or nothing, it wrongly grew the conductor in 11 (4 with that crowding), and nothing in 14. With O₂ or O₃ as the only co-reactant, all 12 processes of Co, Cu, Ni and W really gave oxides, but it gave the metal in 7. It was off by a mean 122 K (23% of the absolute temperature; +89 K with its sign) in 11 lowest reported temperatures of growth, most of all on the nitrides, against 79 K for guessing their median. In 11 temperatures of decomposition, many only bounds and none on Cu or Ni, it was off by 264 K (51%; +264 K), or 135 K (26%; +84 K) with graphite, against 66 K. Those figures count as 650 °C the 2 that didn't grow below that, and the 7 that didn't decompose (1 with graphite)."], "members": [{"member": "Mo((CH3)3CN)2(N(CH3)2)2", "note": "No temperature can be given in rev-vdW-DF2, r²SCAN+rVV10, optB88-vdW and RPBE. The precursor's carbon has no sink in the model's main runs, so any that stays shuts the face, and limits the growth by assumption. A lack of deposition by the precursor alone, or a window's upper end, is therefore no sign that it's stable. In the other limit, if its carbon can also become graphite with no barrier, which may be too easy, the precursor alone first goes on depositing at 550 °C in rev-vdW-DF2. Only bare C atoms and chains become graphite, so any other fragments can jam the face, and delay that by over 100 K. In rev-vdW-DF2 and optB88-vdW the equations couldn't be integrated at some temperatures up to 400 °C, which count as giving no growth."}, {"member": "Mo((CH3)3CN)2Cl2", "note": "No temperature can be given in rev-vdW-DF2, r²SCAN+rVV10, optB88-vdW and RPBE. The precursor's carbon has no sink in the model's main runs, so any that stays shuts the face, and limits the growth by assumption. A lack of deposition by the precursor alone, or a window's upper end, is therefore no sign that it's stable. In the other limit, if its carbon can also become graphite with no barrier, which may be too easy, the precursor alone first goes on depositing at 625 °C in rev-vdW-DF2. Only bare C atoms and chains become graphite, so any other fragments can jam the face, and delay that by over 100 K."}, {"member": "Mo(C6H6)(CO)3", "note": "The precursor's carbon has no sink in the model's main runs, so any that stays shuts the face, and limits the growth by assumption. A lack of deposition by the precursor alone, or a window's upper end, is therefore no sign that it's stable. In the other limit, if its carbon can also become graphite with no barrier, which may be too easy, the precursor alone first goes on depositing at 225 °C in rev-vdW-DF2. Only bare C atoms and chains become graphite, so any other fragments can jam the face, and delay that by over 100 K. Near or below the simulated amounts of O*, DFT's layers rebuild the face or react, so their saturation is unsure, and a real face may go on reacting.", "rev-vdW-DF2": 648.0, "optB88-vdW": 523.0, "RPBE": 398.0}, {"member": "Mo(C6H6)2", "note": "Perhaps lower in RPBE. The precursor's carbon has no sink in the model's main runs, so any that stays shuts the face, and limits the growth by assumption. A lack of deposition by the precursor alone, or a window's upper end, is therefore no sign that it's stable. In the other limit, if its carbon can also become graphite with no barrier, which may be too easy, the precursor alone first goes on depositing at 150 °C in rev-vdW-DF2. Only bare C atoms and chains become graphite, so any other fragments can jam the face, and delay that by over 100 K."}, {"member": "Mo(CH2CHCH2)4", "note": "No temperature can be given in rev-vdW-DF2, r²SCAN+rVV10, optB88-vdW and RPBE. As the precursor lands, a ligand already lets go of much of its hold on the metal, so its binding includes that, and its first barriers aren't those of the whole molecule. Whether a search finds such a form is partly chance, and can make similar precursors' binding differ by over 2 eV. The precursor's carbon has no sink in the model's main runs, so any that stays shuts the face, and limits the growth by assumption. A lack of deposition by the precursor alone, or a window's upper end, is therefore no sign that it's stable. In the other limit, if its carbon can also become graphite with no barrier, which may be too easy, the precursor alone first goes on depositing at 325 °C in rev-vdW-DF2. Only bare C atoms and chains become graphite, so any other fragments can jam the face, and delay that by over 100 K. In rev-vdW-DF2, r²SCAN+rVV10 and optB88-vdW the equations couldn't be integrated at some temperatures up to 400 °C, which count as giving no growth."}, {"member": "Mo(CH2CHCH2)Cp(CO)2", "note": "No temperature can be given in rev-vdW-DF2, r²SCAN+rVV10, optB88-vdW and RPBE. As the precursor lands, a ligand already lets go of much of its hold on the metal, so its binding includes that, and its first barriers aren't those of the whole molecule. Whether a search finds such a form is partly chance, and can make similar precursors' binding differ by over 2 eV. The precursor's carbon has no sink in the model's main runs, so any that stays shuts the face, and limits the growth by assumption. A lack of deposition by the precursor alone, or a window's upper end, is therefore no sign that it's stable. In the other limit, if its carbon can also become graphite with no barrier, which may be too easy, the precursor alone first goes on depositing at 525 °C in rev-vdW-DF2. Only bare C atoms and chains become graphite, so any other fragments can jam the face, and delay that by over 100 K. In rev-vdW-DF2 and r²SCAN+rVV10 the equations couldn't be integrated at some temperatures up to 400 °C, which count as giving no growth. Near or below the simulated amounts of O*, DFT's layers rebuild the face or react, so their saturation is unsure, and a real face may go on reacting."}, {"member": "Mo(CH2CHCHCH2)3", "note": "No temperature can be given in rev-vdW-DF2, r²SCAN+rVV10, optB88-vdW and RPBE. As the precursor lands, a ligand already lets go of much of its hold on the metal, so its binding includes that, and its first barriers aren't those of the whole molecule. Whether a search finds such a form is partly chance, and can make similar precursors' binding differ by over 2 eV. The precursor's carbon has no sink in the model's main runs, so any that stays shuts the face, and limits the growth by assumption. A lack of deposition by the precursor alone, or a window's upper end, is therefore no sign that it's stable. In the other limit, if its carbon can also become graphite with no barrier, which may be too easy, the precursor alone first goes on depositing at 125 °C in rev-vdW-DF2. Only bare C atoms and chains become graphite, so any other fragments can jam the face, and delay that by over 100 K. In rev-vdW-DF2, r²SCAN+rVV10 and optB88-vdW the equations couldn't be integrated at some temperatures up to 400 °C, which count as giving no growth."}, {"member": "Mo(CO)6", "note": "Perhaps lower in RPBE. The precursor's carbon has no sink in the model's main runs, so any that stays shuts the face, and limits the growth by assumption. A lack of deposition by the precursor alone, or a window's upper end, is therefore no sign that it's stable. In the other limit, if its carbon can also become graphite with no barrier, which may be too easy, the precursor alone first goes on depositing at 125 °C in rev-vdW-DF2. Only bare C atoms and chains become graphite, so any other fragments can jam the face, and delay that by over 100 K. In rev-vdW-DF2, r²SCAN+rVV10 and optB88-vdW the equations couldn't be integrated at some temperatures up to 400 °C, which count as giving no growth. Near or below the simulated amounts of O*, DFT's layers rebuild the face or react, so their saturation is unsure, and a real face may go on reacting.", "rev-vdW-DF2": 398.0, "r²SCAN+rVV10": 423.0, "optB88-vdW": 398.0}, {"member": "Mo(N(CH3)2)4", "note": "No temperature can be given in rev-vdW-DF2, r²SCAN+rVV10, optB88-vdW and RPBE. The precursor's carbon has no sink in the model's main runs, so any that stays shuts the face, and limits the growth by assumption. A lack of deposition by the precursor alone, or a window's upper end, is therefore no sign that it's stable. In the other limit, if its carbon can also become graphite with no barrier, which may be too easy, the precursor alone first goes on depositing at 525 °C in rev-vdW-DF2. Only bare C atoms and chains become graphite, so any other fragments can jam the face, and delay that by over 100 K. In rev-vdW-DF2, r²SCAN+rVV10 and optB88-vdW the equations couldn't be integrated at some temperatures up to 400 °C, which count as giving no growth."}, {"member": "Mo(PF3)6", "note": "None up to 923 K in rev-vdW-DF2, r²SCAN+rVV10, optB88-vdW and RPBE. In rev-vdW-DF2, r²SCAN+rVV10 and optB88-vdW the equations couldn't be integrated at some temperatures up to 400 °C, which count as giving no growth."}, {"member": "Mo(PhEt)2", "note": "No temperature can be given in r²SCAN+rVV10 and RPBE. In rev-vdW-DF2 it may lie at a temperature above 673 K whose equations couldn't be integrated. With shared crowding, 873 K. The precursor's carbon has no sink in the model's main runs, so any that stays shuts the face, and limits the growth by assumption. A lack of deposition by the precursor alone, or a window's upper end, is therefore no sign that it's stable. In the other limit, if its carbon can also become graphite with no barrier, which may be too easy, the precursor alone first goes on depositing at 200 °C in rev-vdW-DF2. Only bare C atoms and chains become graphite, so any other fragments can jam the face, and delay that by over 100 K.", "rev-vdW-DF2": 923.0, "optB88-vdW": 898.0}, {"member": "Mo(PhMe)2", "note": "No temperature can be given in rev-vdW-DF2, r²SCAN+rVV10, optB88-vdW and RPBE. The precursor's carbon has no sink in the model's main runs, so any that stays shuts the face, and limits the growth by assumption. A lack of deposition by the precursor alone, or a window's upper end, is therefore no sign that it's stable. In the other limit, if its carbon can also become graphite with no barrier, which may be too easy, the precursor alone first goes on depositing at 100 °C in rev-vdW-DF2. Only bare C atoms and chains become graphite, so any other fragments can jam the face, and delay that by over 100 K."}, {"member": "Mo(acac)3", "note": "No temperature can be given in rev-vdW-DF2, r²SCAN+rVV10, optB88-vdW and RPBE. In rev-vdW-DF2 it may lie at a temperature above 673 K whose equations couldn't be integrated. As the precursor lands, a ligand already lets go of much of its hold on the metal, so its binding includes that, and its first barriers aren't those of the whole molecule. Whether a search finds such a form is partly chance, and can make similar precursors' binding differ by over 2 eV. The precursor's carbon has no sink in the model's main runs, so any that stays shuts the face, and limits the growth by assumption. A lack of deposition by the precursor alone, or a window's upper end, is therefore no sign that it's stable. In the other limit, if its carbon can also become graphite with no barrier, which may be too easy, the precursor alone first goes on depositing at 625 °C in rev-vdW-DF2. Only bare C atoms and chains become graphite, so any other fragments can jam the face, and delay that by over 100 K. In rev-vdW-DF2 the equations couldn't be integrated at some temperatures up to 400 °C, which count as giving no growth. Near or below the simulated amounts of C* and O*, DFT's layers rebuild the face or react, so their saturation is unsure, and a real face may go on reacting."}, {"member": "MoBr4", "note": "None up to 923 K in RPBE. At 525 °C in RPBE the deposit rises in step with the precursor's dose, though the precursor alone deposits almost nothing. That run has only the shared steps, and may crowd the precursor's own O, N or Si differently, so either result may be false. In rev-vdW-DF2 and r²SCAN+rVV10 the equations couldn't be integrated at some temperatures up to 400 °C, which count as giving no growth.", "rev-vdW-DF2": 723.0, "r²SCAN+rVV10": 823.0, "optB88-vdW": 748.0}, {"member": "MoCl4", "note": "None up to 923 K in rev-vdW-DF2, r²SCAN+rVV10, optB88-vdW and RPBE."}, {"member": "MoCl5", "note": "None up to 923 K in rev-vdW-DF2, r²SCAN+rVV10, optB88-vdW and RPBE. MoCl4 leaves as fast as its vapour pressure in the model allows at 50 °C in optB88-vdW. That rate is an upper bound, and the pressure can be several powers of ten off, so any etching, onset or end of growth there is unsure."}, {"member": "MoCp(CO)2(NO)", "note": "No temperature can be given in rev-vdW-DF2, r²SCAN+rVV10, optB88-vdW and RPBE. In rev-vdW-DF2 and optB88-vdW it may lie at a temperature above 673 K whose equations couldn't be integrated. The precursor's carbon has no sink in the model's main runs, so any that stays shuts the face, and limits the growth by assumption. A lack of deposition by the precursor alone, or a window's upper end, is therefore no sign that it's stable. In the other limit, if its carbon can also become graphite with no barrier, which may be too easy, the precursor alone first goes on depositing at 575 °C in rev-vdW-DF2. Only bare C atoms and chains become graphite, so any other fragments can jam the face, and delay that by over 100 K. In rev-vdW-DF2 the equations couldn't be integrated at some temperatures up to 400 °C, which count as giving no growth. Near or below the simulated amounts of C* and O*, DFT's layers rebuild the face or react, so their saturation is unsure, and a real face may go on reacting."}, {"member": "MoCp2Cl2", "note": "No temperature can be given in rev-vdW-DF2, r²SCAN+rVV10, optB88-vdW and RPBE. As the precursor lands, a ligand already lets go of much of its hold on the metal, so its binding includes that, and its first barriers aren't those of the whole molecule. Whether a search finds such a form is partly chance, and can make similar precursors' binding differ by over 2 eV. The precursor's carbon has no sink in the model's main runs, so any that stays shuts the face, and limits the growth by assumption. A lack of deposition by the precursor alone, or a window's upper end, is therefore no sign that it's stable. In the other limit, if its carbon can also become graphite with no barrier, which may be too easy, the precursor alone first goes on depositing at 400 °C in rev-vdW-DF2. Only bare C atoms and chains become graphite, so any other fragments can jam the face, and delay that by over 100 K."}, {"member": "MoF5", "note": "None up to 923 K in rev-vdW-DF2 and RPBE. In rev-vdW-DF2 and r²SCAN+rVV10 the equations couldn't be integrated at some temperatures up to 400 °C, which count as giving no growth. MoF4 leaves as fast as its vapour pressure in the model allows at 100 °C in rev-vdW-DF2; 175 to 225 °C in r²SCAN+rVV10; 150 to 175 °C in optB88-vdW. That rate is an upper bound, and the pressure can be several powers of ten off, so any etching, onset or end of growth there is unsure.", "r²SCAN+rVV10": 448.0, "optB88-vdW": 423.0}, {"member": "MoF6", "note": "None up to 923 K in rev-vdW-DF2, r²SCAN+rVV10, optB88-vdW and RPBE."}, {"member": "MoH2(EtCp)2", "note": "No temperature can be given in rev-vdW-DF2, r²SCAN+rVV10 and optB88-vdW. As the precursor lands, a ligand already lets go of much of its hold on the metal, so its binding includes that, and its first barriers aren't those of the whole molecule. Whether a search finds such a form is partly chance, and can make similar precursors' binding differ by over 2 eV. The precursor's carbon has no sink in the model's main runs, so any that stays shuts the face, and limits the growth by assumption. A lack of deposition by the precursor alone, or a window's upper end, is therefore no sign that it's stable. In the other limit, if its carbon can also become graphite with no barrier, which may be too easy, the precursor alone first goes on depositing at 200 °C in rev-vdW-DF2. Only bare C atoms and chains become graphite, so any other fragments can jam the face, and delay that by over 100 K.", "RPBE": 398.0}, {"member": "MoH2Cp2", "note": "No temperature can be given in rev-vdW-DF2, r²SCAN+rVV10, optB88-vdW and RPBE. In rev-vdW-DF2 and optB88-vdW it may lie at a temperature above 673 K whose equations couldn't be integrated. As the precursor lands, a ligand already lets go of much of its hold on the metal, so its binding includes that, and its first barriers aren't those of the whole molecule. Whether a search finds such a form is partly chance, and can make similar precursors' binding differ by over 2 eV. The precursor's carbon has no sink in the model's main runs, so any that stays shuts the face, and limits the growth by assumption. A lack of deposition by the precursor alone, or a window's upper end, is therefore no sign that it's stable. In the other limit, if its carbon can also become graphite with no barrier, which may be too easy, the precursor alone first goes on depositing at 75 °C in rev-vdW-DF2. Only bare C atoms and chains become graphite, so any other fragments can jam the face, and delay that by over 100 K. In rev-vdW-DF2 the equations couldn't be integrated at some temperatures up to 400 °C, which count as giving no growth. Near or below the simulated amounts of C*, DFT's layers rebuild the face or react, so their saturation is unsure, and a real face may go on reacting."}, {"member": "MoHCp(CO)3", "note": "No temperature can be given in rev-vdW-DF2, r²SCAN+rVV10 and optB88-vdW. In rev-vdW-DF2 and optB88-vdW it may lie at a temperature above 673 K whose equations couldn't be integrated. The precursor's carbon has no sink in the model's main runs, so any that stays shuts the face, and limits the growth by assumption. A lack of deposition by the precursor alone, or a window's upper end, is therefore no sign that it's stable. In the other limit, if its carbon can also become graphite with no barrier, which may be too easy, the precursor alone first goes on depositing at 250 °C in rev-vdW-DF2. Only bare C atoms and chains become graphite, so any other fragments can jam the face, and delay that by over 100 K. In rev-vdW-DF2 the equations couldn't be integrated at some temperatures up to 400 °C, which count as giving no growth. Near or below the simulated amounts of O*, DFT's layers rebuild the face or react, so their saturation is unsure, and a real face may go on reacting.", "RPBE": 523.0}, {"member": "MoI4", "note": "MoI3 leaves as fast as its vapour pressure in the model allows at 400 to 425 °C in rev-vdW-DF2; 425 to 525 °C in r²SCAN+rVV10; 425 to 450 °C in optB88-vdW. That rate is an upper bound, and the pressure can be several powers of ten off, so any etching, onset or end of growth there is unsure. In rev-vdW-DF2 MoI4's dose is over 10,000 times its vapour pressure at 50 to 75 °C, so it would probably just condense there. The model doesn't let it, so any growth there may be false.", "rev-vdW-DF2": 523.0, "optB88-vdW": 548.0, "RPBE": 448.0}, {"member": "MoO2(acac)2", "note": "No temperature can be given in rev-vdW-DF2, r²SCAN+rVV10, optB88-vdW and RPBE. The precursor's carbon has no sink in the model's main runs, so any that stays shuts the face, and limits the growth by assumption. A lack of deposition by the precursor alone, or a window's upper end, is therefore no sign that it's stable. In the other limit, if its carbon can also become graphite with no barrier, which may be too easy, the precursor alone first goes on depositing at 625 °C in rev-vdW-DF2. Only bare C atoms and chains become graphite, so any other fragments can jam the face, and delay that by over 100 K. Near or below the simulated amounts of O*, DFT's layers rebuild the face or react, so their saturation is unsure, and a real face may go on reacting."}, {"member": "MoO2Br2", "note": "None up to 923 K in rev-vdW-DF2, r²SCAN+rVV10, optB88-vdW and RPBE. Near or below the simulated amounts of O*, DFT's layers rebuild the face or react, so their saturation is unsure, and a real face may go on reacting."}, {"member": "MoO2Cl2", "note": "None up to 923 K in rev-vdW-DF2, r²SCAN+rVV10, optB88-vdW and RPBE. Near or below the simulated amounts of O*, DFT's layers rebuild the face or react, so their saturation is unsure, and a real face may go on reacting."}, {"member": "MoO2F2", "note": "None up to 923 K in rev-vdW-DF2, r²SCAN+rVV10, optB88-vdW and RPBE. Near or below the simulated amounts of O*, DFT's layers rebuild the face or react, so their saturation is unsure, and a real face may go on reacting."}, {"member": "MoO2I2", "note": "None up to 923 K in rev-vdW-DF2, r²SCAN+rVV10, optB88-vdW and RPBE. In rev-vdW-DF2 MoO2I2's dose is over 10,000 times its vapour pressure at 50 to 75 °C, so it would probably just condense there. The model doesn't let it, so any growth there may be false. Near or below the simulated amounts of O*, DFT's layers rebuild the face or react, so their saturation is unsure, and a real face may go on reacting."}, {"member": "MoOCl3", "note": "None up to 923 K in r²SCAN+rVV10, optB88-vdW and RPBE. MoCl3 or MoCl4 or MoOCl2 leaves as fast as its vapour pressure in the model allows at 50 to 150 and 350 to 375 °C in optB88-vdW. That rate is an upper bound, and the pressure can be several powers of ten off, so any etching, onset or end of growth there is unsure. Near or below the simulated amounts of O*, DFT's layers rebuild the face or react, so their saturation is unsure, and a real face may go on reacting.", "rev-vdW-DF2": 648.0}, {"member": "MoOCl4", "note": "None up to 923 K in rev-vdW-DF2, r²SCAN+rVV10, optB88-vdW and RPBE. Near or below the simulated amounts of O*, DFT's layers rebuild the face or react, so their saturation is unsure, and a real face may go on reacting."}, {"member": "MoOF4", "note": "None up to 923 K in rev-vdW-DF2, r²SCAN+rVV10, optB88-vdW and RPBE. Near or below the simulated amounts of O*, DFT's layers rebuild the face or react, so their saturation is unsure, and a real face may go on reacting."}]}, {"quantity": "the lowest temperature at which one dose of the precursor by itself leaves a C atom a nm² in broken ligands, in K", "methods_and_checks": ["Our own mean-field simulations of thermal ALD on one face of the film, every 25 °C from 50 to 650 °C, with rate constants from plane-wave DFT: rev-vdW-DF2's structures and vibrations, and each functional's single points. Doses are 10 Pa of the precursor for 2 s and 100 Pa of each co-reactant for 10 s. optB88-vdW is close kin to rev-vdW-DF2, and RPBE has no dispersion, which can give a molecule a false barrier to landing. The model has only the film's own surface and buries free carbon only where a quantity says so, so it can miss the decomposition that ends a real window. It assumes that by-products never return, so that an uphill cycle can run, that a dose of Si or B limits itself, and that just one layer of a compound film can react in a cycle, and mixes freely. It also assumes that H and a co-reactant's own species don't crowd the precursor's, though in DFT's layers they do. Many windows rest on that, so a note gives rev-vdW-DF2's value with shared crowding where it differs. Each cycle has its own list of steps, whose choice can change a carbon-bearing precursor's growth hundreds of times, and decide whether there is any. A full layer can jam, since a step's products need their whole size in it, which can give a false lack of growth. Growth can be very sensitive to those sizes: making one residue 7% smaller cut one cycle's a hundredfold, and giving fragments that differ only in H their own sizes, in place of one, moved some onsets by over 200 K, in several functionals alike. Growth counts as the film's where it's near its composition, the precursor doesn't go on depositing with its residues, and no one foreign solid stays favoured, with over one atom a nm² of its foreign elements on the face, through all the doses (in unlimited growth, the precursor's) of the last cycle, or of most of the last ones where they swing. One usually is after some dose, so a real film may be impure. Growth doesn't count as self-limited where a longer dose of the precursor, or of a co-reactant with Al or Zn, was found to raise the deposit steeply, to several layers. All four functionals put every checked deposition from a halide, a carbonyl or RuO4 too far uphill, by about half of its enthalpy's mean size, so a lack of growth, or etching, may be false even where they agree. This model missed our pass mark against published processes (70% of each outcome right, and temperatures within 50 K, better than guessing their median and 75% in order). So did an earlier version, whose cases guided its changes. It ran at its own doses, on flat faces, and is fitted to no case, but wasn't built blind to any. Growth counted, self-limited or not, at any temperature that the paper tried, unless one foreign solid stayed favoured. The figures are rev-vdW-DF2's. Its new cases are too few for a pass. Of 6 processes that grew the metal, it grew it in 3, but all of those are just old cases with one more dose. In 6 that grew an oxide or a nitride, it grew no metal, but nothing else either. For 7 precursors, its temperatures of decomposition were a mean 219 K from the published ones (42% of the absolute temperature; +162 K with its sign), or 120 K (23%; +40 K) if their carbon can become graphite, against 85 K for guessing their median. Many of the published ones are only upper bounds, and one is disputed. On the old cases, which are no test of the changes, it grew the metal in 19 of the 24 that did (RPBE in 4, and rev-vdW-DF2 in 2 if every adsorbate crowds every other), and wrongly in 3 of the 11 that didn't. It was off by 78 K (16%; +58 K) in 18 lowest reported temperatures of growth, against 47 K for guessing, and by 267 K (50%; +255 K) in 8 of decomposition, or 126 K (24%; +37 K) with graphite, against 86 K. Temperatures outside 50 to 650 °C count as those ends, and without graphite 9 of the 15 precursors didn't decompose below 650 °C. Most of the processes that grew the metal burn the ligands of Ru, Rh or Ir, and none confirms the model's growth from a chloride, or of a silicide or an aluminide. The model also missed our pass mark on published processes for Co, Cu, Ni, Pt, W and four nitrides, with no silicide or aluminide among them. They were listed beforehand, but the model was then changed after runs on closely related cycles, and a few weren't calculated. In rev-vdW-DF2 it grew the metal in 13 of 15 that did (7 if every adsorbate crowds every other, and 4 in RPBE), though two of those were only a Cu precursor's own decomposition. The count stayed at 13 until more of nitrogen's steps were added, which made it 14, but that came after these results had been seen, so the gain is no test. It grew the metal in just 2 of 12 more that had been set aside as poorer tests. It grew a conducting nitride in 2 of 10 that did, and only from 450 °C. Of 28 that gave an oxide, another nitride or nothing, it wrongly grew the conductor in 11 (4 with that crowding), and nothing in 14. With O₂ or O₃ as the only co-reactant, all 12 processes of Co, Cu, Ni and W really gave oxides, but it gave the metal in 7. It was off by a mean 122 K (23% of the absolute temperature; +89 K with its sign) in 11 lowest reported temperatures of growth, most of all on the nitrides, against 79 K for guessing their median. In 11 temperatures of decomposition, many only bounds and none on Cu or Ni, it was off by 264 K (51%; +264 K), or 135 K (26%; +84 K) with graphite, against 66 K. Those figures count as 650 °C the 2 that didn't grow below that, and the 7 that didn't decompose (1 with graphite)."], "members": [{"member": "Mo((CH3)3CN)2(N(CH3)2)2", "note": "None up to 923 K in RPBE. Perhaps lower in rev-vdW-DF2, r²SCAN+rVV10 and optB88-vdW. The precursor's carbon has no sink in the model's main runs, so any that stays shuts the face, and limits the growth by assumption. A lack of deposition by the precursor alone, or a window's upper end, is therefore no sign that it's stable. In the other limit, if its carbon can also become graphite with no barrier, which may be too easy, the precursor alone first goes on depositing at 550 °C in rev-vdW-DF2. Only bare C atoms and chains become graphite, so any other fragments can jam the face, and delay that by over 100 K. In rev-vdW-DF2 and optB88-vdW the equations couldn't be integrated at some temperatures up to 400 °C, which count as giving no growth."}, {"member": "Mo((CH3)3CN)2Cl2", "note": "Perhaps lower in rev-vdW-DF2, r²SCAN+rVV10, optB88-vdW and RPBE. The precursor's carbon has no sink in the model's main runs, so any that stays shuts the face, and limits the growth by assumption. A lack of deposition by the precursor alone, or a window's upper end, is therefore no sign that it's stable. In the other limit, if its carbon can also become graphite with no barrier, which may be too easy, the precursor alone first goes on depositing at 625 °C in rev-vdW-DF2. Only bare C atoms and chains become graphite, so any other fragments can jam the face, and delay that by over 100 K."}, {"member": "Mo(C6H6)(CO)3", "note": "The precursor's carbon has no sink in the model's main runs, so any that stays shuts the face, and limits the growth by assumption. A lack of deposition by the precursor alone, or a window's upper end, is therefore no sign that it's stable. In the other limit, if its carbon can also become graphite with no barrier, which may be too easy, the precursor alone first goes on depositing at 225 °C in rev-vdW-DF2. Only bare C atoms and chains become graphite, so any other fragments can jam the face, and delay that by over 100 K. Near or below the simulated amounts of O*, DFT's layers rebuild the face or react, so their saturation is unsure, and a real face may go on reacting.", "rev-vdW-DF2": 473.0, "r²SCAN+rVV10": 498.0, "optB88-vdW": 473.0, "RPBE": 373.0}, {"member": "Mo(C6H6)2", "note": "Perhaps lower in rev-vdW-DF2, r²SCAN+rVV10, optB88-vdW and RPBE. The precursor's carbon has no sink in the model's main runs, so any that stays shuts the face, and limits the growth by assumption. A lack of deposition by the precursor alone, or a window's upper end, is therefore no sign that it's stable. In the other limit, if its carbon can also become graphite with no barrier, which may be too easy, the precursor alone first goes on depositing at 150 °C in rev-vdW-DF2. Only bare C atoms and chains become graphite, so any other fragments can jam the face, and delay that by over 100 K."}, {"member": "Mo(CH2CHCH2)4", "note": "Perhaps lower in rev-vdW-DF2, r²SCAN+rVV10, optB88-vdW and RPBE. As the precursor lands, a ligand already lets go of much of its hold on the metal, so its binding includes that, and its first barriers aren't those of the whole molecule. Whether a search finds such a form is partly chance, and can make similar precursors' binding differ by over 2 eV. The precursor's carbon has no sink in the model's main runs, so any that stays shuts the face, and limits the growth by assumption. A lack of deposition by the precursor alone, or a window's upper end, is therefore no sign that it's stable. In the other limit, if its carbon can also become graphite with no barrier, which may be too easy, the precursor alone first goes on depositing at 325 °C in rev-vdW-DF2. Only bare C atoms and chains become graphite, so any other fragments can jam the face, and delay that by over 100 K. In rev-vdW-DF2, r²SCAN+rVV10 and optB88-vdW the equations couldn't be integrated at some temperatures up to 400 °C, which count as giving no growth."}, {"member": "Mo(CH2CHCH2)Cp(CO)2", "note": "Perhaps lower in rev-vdW-DF2, r²SCAN+rVV10, optB88-vdW and RPBE. As the precursor lands, a ligand already lets go of much of its hold on the metal, so its binding includes that, and its first barriers aren't those of the whole molecule. Whether a search finds such a form is partly chance, and can make similar precursors' binding differ by over 2 eV. The precursor's carbon has no sink in the model's main runs, so any that stays shuts the face, and limits the growth by assumption. A lack of deposition by the precursor alone, or a window's upper end, is therefore no sign that it's stable. In the other limit, if its carbon can also become graphite with no barrier, which may be too easy, the precursor alone first goes on depositing at 525 °C in rev-vdW-DF2. Only bare C atoms and chains become graphite, so any other fragments can jam the face, and delay that by over 100 K. In rev-vdW-DF2 and r²SCAN+rVV10 the equations couldn't be integrated at some temperatures up to 400 °C, which count as giving no growth. Near or below the simulated amounts of O*, DFT's layers rebuild the face or react, so their saturation is unsure, and a real face may go on reacting."}, {"member": "Mo(CH2CHCHCH2)3", "note": "Perhaps lower in rev-vdW-DF2, r²SCAN+rVV10, optB88-vdW and RPBE. As the precursor lands, a ligand already lets go of much of its hold on the metal, so its binding includes that, and its first barriers aren't those of the whole molecule. Whether a search finds such a form is partly chance, and can make similar precursors' binding differ by over 2 eV. The precursor's carbon has no sink in the model's main runs, so any that stays shuts the face, and limits the growth by assumption. A lack of deposition by the precursor alone, or a window's upper end, is therefore no sign that it's stable. In the other limit, if its carbon can also become graphite with no barrier, which may be too easy, the precursor alone first goes on depositing at 125 °C in rev-vdW-DF2. Only bare C atoms and chains become graphite, so any other fragments can jam the face, and delay that by over 100 K. In rev-vdW-DF2, r²SCAN+rVV10 and optB88-vdW the equations couldn't be integrated at some temperatures up to 400 °C, which count as giving no growth."}, {"member": "Mo(CO)6", "note": "The precursor's carbon has no sink in the model's main runs, so any that stays shuts the face, and limits the growth by assumption. A lack of deposition by the precursor alone, or a window's upper end, is therefore no sign that it's stable. In the other limit, if its carbon can also become graphite with no barrier, which may be too easy, the precursor alone first goes on depositing at 125 °C in rev-vdW-DF2. Only bare C atoms and chains become graphite, so any other fragments can jam the face, and delay that by over 100 K. In rev-vdW-DF2, r²SCAN+rVV10 and optB88-vdW the equations couldn't be integrated at some temperatures up to 400 °C, which count as giving no growth. Near or below the simulated amounts of O*, DFT's layers rebuild the face or react, so their saturation is unsure, and a real face may go on reacting.", "rev-vdW-DF2": 473.0, "r²SCAN+rVV10": 523.0, "optB88-vdW": 448.0, "RPBE": 398.0}, {"member": "Mo(N(CH3)2)4", "note": "Perhaps lower in rev-vdW-DF2, r²SCAN+rVV10, optB88-vdW and RPBE. The precursor's carbon has no sink in the model's main runs, so any that stays shuts the face, and limits the growth by assumption. A lack of deposition by the precursor alone, or a window's upper end, is therefore no sign that it's stable. In the other limit, if its carbon can also become graphite with no barrier, which may be too easy, the precursor alone first goes on depositing at 525 °C in rev-vdW-DF2. Only bare C atoms and chains become graphite, so any other fragments can jam the face, and delay that by over 100 K. In rev-vdW-DF2, r²SCAN+rVV10 and optB88-vdW the equations couldn't be integrated at some temperatures up to 400 °C, which count as giving no growth."}, {"member": "Mo(PhEt)2", "note": "None up to 923 K in RPBE. Perhaps lower in rev-vdW-DF2, r²SCAN+rVV10 and optB88-vdW. The precursor's carbon has no sink in the model's main runs, so any that stays shuts the face, and limits the growth by assumption. A lack of deposition by the precursor alone, or a window's upper end, is therefore no sign that it's stable. In the other limit, if its carbon can also become graphite with no barrier, which may be too easy, the precursor alone first goes on depositing at 200 °C in rev-vdW-DF2. Only bare C atoms and chains become graphite, so any other fragments can jam the face, and delay that by over 100 K."}, {"member": "Mo(PhMe)2", "note": "None up to 923 K in RPBE. Perhaps lower in rev-vdW-DF2, r²SCAN+rVV10 and optB88-vdW. The precursor's carbon has no sink in the model's main runs, so any that stays shuts the face, and limits the growth by assumption. A lack of deposition by the precursor alone, or a window's upper end, is therefore no sign that it's stable. In the other limit, if its carbon can also become graphite with no barrier, which may be too easy, the precursor alone first goes on depositing at 100 °C in rev-vdW-DF2. Only bare C atoms and chains become graphite, so any other fragments can jam the face, and delay that by over 100 K."}, {"member": "Mo(acac)3", "note": "Perhaps lower in RPBE. With shared crowding, 373 K. As the precursor lands, a ligand already lets go of much of its hold on the metal, so its binding includes that, and its first barriers aren't those of the whole molecule. Whether a search finds such a form is partly chance, and can make similar precursors' binding differ by over 2 eV. The precursor's carbon has no sink in the model's main runs, so any that stays shuts the face, and limits the growth by assumption. A lack of deposition by the precursor alone, or a window's upper end, is therefore no sign that it's stable. In the other limit, if its carbon can also become graphite with no barrier, which may be too easy, the precursor alone first goes on depositing at 625 °C in rev-vdW-DF2. Only bare C atoms and chains become graphite, so any other fragments can jam the face, and delay that by over 100 K. In rev-vdW-DF2 the equations couldn't be integrated at some temperatures up to 400 °C, which count as giving no growth. Near or below the simulated amounts of C* and O*, DFT's layers rebuild the face or react, so their saturation is unsure, and a real face may go on reacting.", "rev-vdW-DF2": 348.0, "r²SCAN+rVV10": 423.0, "optB88-vdW": 348.0}, {"member": "MoCp(CO)2(NO)", "note": "In rev-vdW-DF2 it may lie at a temperature above 673 K whose equations couldn't be integrated. With shared crowding, 698 K. The precursor's carbon has no sink in the model's main runs, so any that stays shuts the face, and limits the growth by assumption. A lack of deposition by the precursor alone, or a window's upper end, is therefore no sign that it's stable. In the other limit, if its carbon can also become graphite with no barrier, which may be too easy, the precursor alone first goes on depositing at 575 °C in rev-vdW-DF2. Only bare C atoms and chains become graphite, so any other fragments can jam the face, and delay that by over 100 K. In rev-vdW-DF2 the equations couldn't be integrated at some temperatures up to 400 °C, which count as giving no growth. Near or below the simulated amounts of C* and O*, DFT's layers rebuild the face or react, so their saturation is unsure, and a real face may go on reacting.", "rev-vdW-DF2": 773.0, "r²SCAN+rVV10": 723.0, "optB88-vdW": 698.0, "RPBE": 648.0}, {"member": "MoCp2Cl2", "note": "Perhaps lower in rev-vdW-DF2, r²SCAN+rVV10, optB88-vdW and RPBE. As the precursor lands, a ligand already lets go of much of its hold on the metal, so its binding includes that, and its first barriers aren't those of the whole molecule. Whether a search finds such a form is partly chance, and can make similar precursors' binding differ by over 2 eV. The precursor's carbon has no sink in the model's main runs, so any that stays shuts the face, and limits the growth by assumption. A lack of deposition by the precursor alone, or a window's upper end, is therefore no sign that it's stable. In the other limit, if its carbon can also become graphite with no barrier, which may be too easy, the precursor alone first goes on depositing at 400 °C in rev-vdW-DF2. Only bare C atoms and chains become graphite, so any other fragments can jam the face, and delay that by over 100 K."}, {"member": "MoH2(EtCp)2", "note": "Perhaps lower in rev-vdW-DF2, r²SCAN+rVV10, optB88-vdW and RPBE. As the precursor lands, a ligand already lets go of much of its hold on the metal, so its binding includes that, and its first barriers aren't those of the whole molecule. Whether a search finds such a form is partly chance, and can make similar precursors' binding differ by over 2 eV. The precursor's carbon has no sink in the model's main runs, so any that stays shuts the face, and limits the growth by assumption. A lack of deposition by the precursor alone, or a window's upper end, is therefore no sign that it's stable. In the other limit, if its carbon can also become graphite with no barrier, which may be too easy, the precursor alone first goes on depositing at 200 °C in rev-vdW-DF2. Only bare C atoms and chains become graphite, so any other fragments can jam the face, and delay that by over 100 K."}, {"member": "MoH2Cp2", "note": "Perhaps lower in rev-vdW-DF2, r²SCAN+rVV10, optB88-vdW and RPBE. As the precursor lands, a ligand already lets go of much of its hold on the metal, so its binding includes that, and its first barriers aren't those of the whole molecule. Whether a search finds such a form is partly chance, and can make similar precursors' binding differ by over 2 eV. The precursor's carbon has no sink in the model's main runs, so any that stays shuts the face, and limits the growth by assumption. A lack of deposition by the precursor alone, or a window's upper end, is therefore no sign that it's stable. In the other limit, if its carbon can also become graphite with no barrier, which may be too easy, the precursor alone first goes on depositing at 75 °C in rev-vdW-DF2. Only bare C atoms and chains become graphite, so any other fragments can jam the face, and delay that by over 100 K. In rev-vdW-DF2 the equations couldn't be integrated at some temperatures up to 400 °C, which count as giving no growth. Near or below the simulated amounts of C*, DFT's layers rebuild the face or react, so their saturation is unsure, and a real face may go on reacting."}, {"member": "MoHCp(CO)3", "note": "With shared crowding, 473 K. The precursor's carbon has no sink in the model's main runs, so any that stays shuts the face, and limits the growth by assumption. A lack of deposition by the precursor alone, or a window's upper end, is therefore no sign that it's stable. In the other limit, if its carbon can also become graphite with no barrier, which may be too easy, the precursor alone first goes on depositing at 250 °C in rev-vdW-DF2. Only bare C atoms and chains become graphite, so any other fragments can jam the face, and delay that by over 100 K. In rev-vdW-DF2 the equations couldn't be integrated at some temperatures up to 400 °C, which count as giving no growth. Near or below the simulated amounts of O*, DFT's layers rebuild the face or react, so their saturation is unsure, and a real face may go on reacting.", "rev-vdW-DF2": 523.0, "r²SCAN+rVV10": 548.0, "optB88-vdW": 498.0, "RPBE": 448.0}, {"member": "MoO2(acac)2", "note": "Perhaps lower in rev-vdW-DF2, r²SCAN+rVV10, optB88-vdW and RPBE. The precursor's carbon has no sink in the model's main runs, so any that stays shuts the face, and limits the growth by assumption. A lack of deposition by the precursor alone, or a window's upper end, is therefore no sign that it's stable. In the other limit, if its carbon can also become graphite with no barrier, which may be too easy, the precursor alone first goes on depositing at 625 °C in rev-vdW-DF2. Only bare C atoms and chains become graphite, so any other fragments can jam the face, and delay that by over 100 K. Near or below the simulated amounts of O*, DFT's layers rebuild the face or react, so their saturation is unsure, and a real face may go on reacting."}]}, {"quantity": "the lowest temperature at which the precursor by itself goes on depositing if its carbon can also become graphite with no barrier, in K", "methods_and_checks": ["Our own mean-field simulations of thermal ALD on one face of the film, every 25 °C from 50 to 650 °C, with rate constants from plane-wave DFT: rev-vdW-DF2's structures and vibrations, and each functional's single points. Doses are 10 Pa of the precursor for 2 s and 100 Pa of each co-reactant for 10 s. optB88-vdW is close kin to rev-vdW-DF2, and RPBE has no dispersion, which can give a molecule a false barrier to landing. The model has only the film's own surface and buries free carbon only where a quantity says so, so it can miss the decomposition that ends a real window. It assumes that by-products never return, so that an uphill cycle can run, that a dose of Si or B limits itself, and that just one layer of a compound film can react in a cycle, and mixes freely. It also assumes that H and a co-reactant's own species don't crowd the precursor's, though in DFT's layers they do. Many windows rest on that, so a note gives rev-vdW-DF2's value with shared crowding where it differs. Each cycle has its own list of steps, whose choice can change a carbon-bearing precursor's growth hundreds of times, and decide whether there is any. A full layer can jam, since a step's products need their whole size in it, which can give a false lack of growth. Growth can be very sensitive to those sizes: making one residue 7% smaller cut one cycle's a hundredfold, and giving fragments that differ only in H their own sizes, in place of one, moved some onsets by over 200 K, in several functionals alike. Growth counts as the film's where it's near its composition, the precursor doesn't go on depositing with its residues, and no one foreign solid stays favoured, with over one atom a nm² of its foreign elements on the face, through all the doses (in unlimited growth, the precursor's) of the last cycle, or of most of the last ones where they swing. One usually is after some dose, so a real film may be impure. Growth doesn't count as self-limited where a longer dose of the precursor, or of a co-reactant with Al or Zn, was found to raise the deposit steeply, to several layers. All four functionals put every checked deposition from a halide, a carbonyl or RuO4 too far uphill, by about half of its enthalpy's mean size, so a lack of growth, or etching, may be false even where they agree. This model missed our pass mark against published processes (70% of each outcome right, and temperatures within 50 K, better than guessing their median and 75% in order). So did an earlier version, whose cases guided its changes. It ran at its own doses, on flat faces, and is fitted to no case, but wasn't built blind to any. Growth counted, self-limited or not, at any temperature that the paper tried, unless one foreign solid stayed favoured. The figures are rev-vdW-DF2's. Its new cases are too few for a pass. Of 6 processes that grew the metal, it grew it in 3, but all of those are just old cases with one more dose. In 6 that grew an oxide or a nitride, it grew no metal, but nothing else either. For 7 precursors, its temperatures of decomposition were a mean 219 K from the published ones (42% of the absolute temperature; +162 K with its sign), or 120 K (23%; +40 K) if their carbon can become graphite, against 85 K for guessing their median. Many of the published ones are only upper bounds, and one is disputed. On the old cases, which are no test of the changes, it grew the metal in 19 of the 24 that did (RPBE in 4, and rev-vdW-DF2 in 2 if every adsorbate crowds every other), and wrongly in 3 of the 11 that didn't. It was off by 78 K (16%; +58 K) in 18 lowest reported temperatures of growth, against 47 K for guessing, and by 267 K (50%; +255 K) in 8 of decomposition, or 126 K (24%; +37 K) with graphite, against 86 K. Temperatures outside 50 to 650 °C count as those ends, and without graphite 9 of the 15 precursors didn't decompose below 650 °C. Most of the processes that grew the metal burn the ligands of Ru, Rh or Ir, and none confirms the model's growth from a chloride, or of a silicide or an aluminide. The model also missed our pass mark on published processes for Co, Cu, Ni, Pt, W and four nitrides, with no silicide or aluminide among them. They were listed beforehand, but the model was then changed after runs on closely related cycles, and a few weren't calculated. In rev-vdW-DF2 it grew the metal in 13 of 15 that did (7 if every adsorbate crowds every other, and 4 in RPBE), though two of those were only a Cu precursor's own decomposition. The count stayed at 13 until more of nitrogen's steps were added, which made it 14, but that came after these results had been seen, so the gain is no test. It grew the metal in just 2 of 12 more that had been set aside as poorer tests. It grew a conducting nitride in 2 of 10 that did, and only from 450 °C. Of 28 that gave an oxide, another nitride or nothing, it wrongly grew the conductor in 11 (4 with that crowding), and nothing in 14. With O₂ or O₃ as the only co-reactant, all 12 processes of Co, Cu, Ni and W really gave oxides, but it gave the metal in 7. It was off by a mean 122 K (23% of the absolute temperature; +89 K with its sign) in 11 lowest reported temperatures of growth, most of all on the nitrides, against 79 K for guessing their median. In 11 temperatures of decomposition, many only bounds and none on Cu or Ni, it was off by 264 K (51%; +264 K), or 135 K (26%; +84 K) with graphite, against 66 K. Those figures count as 650 °C the 2 that didn't grow below that, and the 7 that didn't decompose (1 with graphite)."], "members": [{"member": "Mo((CH3)3CN)2(N(CH3)2)2", "note": "No temperature can be given in RPBE. The precursor's carbon has no sink in the model's main runs, so any that stays shuts the face, and limits the growth by assumption. A lack of deposition by the precursor alone, or a window's upper end, is therefore no sign that it's stable. In the other limit, if its carbon can also become graphite with no barrier, which may be too easy, the precursor alone first goes on depositing at 550 °C in rev-vdW-DF2. Only bare C atoms and chains become graphite, so any other fragments can jam the face, and delay that by over 100 K. In rev-vdW-DF2 and optB88-vdW the equations couldn't be integrated at some temperatures up to 400 °C, which count as giving no growth.", "rev-vdW-DF2": 823.0, "r²SCAN+rVV10": 873.0, "optB88-vdW": 823.0}, {"member": "Mo((CH3)3CN)2Cl2", "note": "No temperature can be given in RPBE. With shared crowding, none. The precursor's carbon has no sink in the model's main runs, so any that stays shuts the face, and limits the growth by assumption. A lack of deposition by the precursor alone, or a window's upper end, is therefore no sign that it's stable. In the other limit, if its carbon can also become graphite with no barrier, which may be too easy, the precursor alone first goes on depositing at 625 °C in rev-vdW-DF2. Only bare C atoms and chains become graphite, so any other fragments can jam the face, and delay that by over 100 K.", "rev-vdW-DF2": 898.0, "r²SCAN+rVV10": 873.0, "optB88-vdW": 898.0}, {"member": "Mo(C6H6)(CO)3", "note": "The precursor's carbon has no sink in the model's main runs, so any that stays shuts the face, and limits the growth by assumption. A lack of deposition by the precursor alone, or a window's upper end, is therefore no sign that it's stable. In the other limit, if its carbon can also become graphite with no barrier, which may be too easy, the precursor alone first goes on depositing at 225 °C in rev-vdW-DF2. Only bare C atoms and chains become graphite, so any other fragments can jam the face, and delay that by over 100 K. Near or below the simulated amounts of O*, DFT's layers rebuild the face or react, so their saturation is unsure, and a real face may go on reacting.", "rev-vdW-DF2": 498.0, "r²SCAN+rVV10": 523.0, "optB88-vdW": 498.0, "RPBE": 373.0}, {"member": "Mo(C6H6)2", "note": "Perhaps lower in RPBE. The precursor's carbon has no sink in the model's main runs, so any that stays shuts the face, and limits the growth by assumption. A lack of deposition by the precursor alone, or a window's upper end, is therefore no sign that it's stable. In the other limit, if its carbon can also become graphite with no barrier, which may be too easy, the precursor alone first goes on depositing at 150 °C in rev-vdW-DF2. Only bare C atoms and chains become graphite, so any other fragments can jam the face, and delay that by over 100 K.", "rev-vdW-DF2": 423.0, "r²SCAN+rVV10": 423.0, "optB88-vdW": 423.0}, {"member": "Mo(CH2CHCH2)4", "note": "With shared crowding, 498 K. As the precursor lands, a ligand already lets go of much of its hold on the metal, so its binding includes that, and its first barriers aren't those of the whole molecule. Whether a search finds such a form is partly chance, and can make similar precursors' binding differ by over 2 eV. The precursor's carbon has no sink in the model's main runs, so any that stays shuts the face, and limits the growth by assumption. A lack of deposition by the precursor alone, or a window's upper end, is therefore no sign that it's stable. In the other limit, if its carbon can also become graphite with no barrier, which may be too easy, the precursor alone first goes on depositing at 325 °C in rev-vdW-DF2. Only bare C atoms and chains become graphite, so any other fragments can jam the face, and delay that by over 100 K. In rev-vdW-DF2, r²SCAN+rVV10 and optB88-vdW the equations couldn't be integrated at some temperatures up to 400 °C, which count as giving no growth.", "r²SCAN+rVV10": 523.0, "optB88-vdW": 448.0, "RPBE": 448.0}, {"member": "Mo(CH2CHCH2)Cp(CO)2", "note": "With shared crowding, 748 K. As the precursor lands, a ligand already lets go of much of its hold on the metal, so its binding includes that, and its first barriers aren't those of the whole molecule. Whether a search finds such a form is partly chance, and can make similar precursors' binding differ by over 2 eV. The precursor's carbon has no sink in the model's main runs, so any that stays shuts the face, and limits the growth by assumption. A lack of deposition by the precursor alone, or a window's upper end, is therefore no sign that it's stable. In the other limit, if its carbon can also become graphite with no barrier, which may be too easy, the precursor alone first goes on depositing at 525 °C in rev-vdW-DF2. Only bare C atoms and chains become graphite, so any other fragments can jam the face, and delay that by over 100 K. In rev-vdW-DF2 and r²SCAN+rVV10 the equations couldn't be integrated at some temperatures up to 400 °C, which count as giving no growth. Near or below the simulated amounts of O*, DFT's layers rebuild the face or react, so their saturation is unsure, and a real face may go on reacting.", "rev-vdW-DF2": 798.0, "r²SCAN+rVV10": 873.0, "optB88-vdW": 823.0}, {"member": "Mo(CH2CHCHCH2)3", "note": "As the precursor lands, a ligand already lets go of much of its hold on the metal, so its binding includes that, and its first barriers aren't those of the whole molecule. Whether a search finds such a form is partly chance, and can make similar precursors' binding differ by over 2 eV. The precursor's carbon has no sink in the model's main runs, so any that stays shuts the face, and limits the growth by assumption. A lack of deposition by the precursor alone, or a window's upper end, is therefore no sign that it's stable. In the other limit, if its carbon can also become graphite with no barrier, which may be too easy, the precursor alone first goes on depositing at 125 °C in rev-vdW-DF2. Only bare C atoms and chains become graphite, so any other fragments can jam the face, and delay that by over 100 K. In rev-vdW-DF2, r²SCAN+rVV10 and optB88-vdW the equations couldn't be integrated at some temperatures up to 400 °C, which count as giving no growth.", "rev-vdW-DF2": 398.0, "r²SCAN+rVV10": 423.0, "optB88-vdW": 348.0, "RPBE": 348.0}, {"member": "Mo(CO)6", "note": "Perhaps lower in RPBE. The precursor's carbon has no sink in the model's main runs, so any that stays shuts the face, and limits the growth by assumption. A lack of deposition by the precursor alone, or a window's upper end, is therefore no sign that it's stable. In the other limit, if its carbon can also become graphite with no barrier, which may be too easy, the precursor alone first goes on depositing at 125 °C in rev-vdW-DF2. Only bare C atoms and chains become graphite, so any other fragments can jam the face, and delay that by over 100 K. In rev-vdW-DF2, r²SCAN+rVV10 and optB88-vdW the equations couldn't be integrated at some temperatures up to 400 °C, which count as giving no growth. Near or below the simulated amounts of O*, DFT's layers rebuild the face or react, so their saturation is unsure, and a real face may go on reacting.", "rev-vdW-DF2": 398.0, "r²SCAN+rVV10": 423.0, "optB88-vdW": 398.0}, {"member": "Mo(N(CH3)2)4", "note": "No temperature can be given in RPBE. The precursor's carbon has no sink in the model's main runs, so any that stays shuts the face, and limits the growth by assumption. A lack of deposition by the precursor alone, or a window's upper end, is therefore no sign that it's stable. In the other limit, if its carbon can also become graphite with no barrier, which may be too easy, the precursor alone first goes on depositing at 525 °C in rev-vdW-DF2. Only bare C atoms and chains become graphite, so any other fragments can jam the face, and delay that by over 100 K. In rev-vdW-DF2, r²SCAN+rVV10 and optB88-vdW the equations couldn't be integrated at some temperatures up to 400 °C, which count as giving no growth.", "rev-vdW-DF2": 798.0, "r²SCAN+rVV10": 848.0, "optB88-vdW": 798.0}, {"member": "Mo(PhEt)2", "note": "No temperature can be given in RPBE. The precursor's carbon has no sink in the model's main runs, so any that stays shuts the face, and limits the growth by assumption. A lack of deposition by the precursor alone, or a window's upper end, is therefore no sign that it's stable. In the other limit, if its carbon can also become graphite with no barrier, which may be too easy, the precursor alone first goes on depositing at 200 °C in rev-vdW-DF2. Only bare C atoms and chains become graphite, so any other fragments can jam the face, and delay that by over 100 K.", "rev-vdW-DF2": 473.0, "r²SCAN+rVV10": 523.0, "optB88-vdW": 473.0}, {"member": "Mo(PhMe)2", "note": "No temperature can be given in RPBE. The precursor's carbon has no sink in the model's main runs, so any that stays shuts the face, and limits the growth by assumption. A lack of deposition by the precursor alone, or a window's upper end, is therefore no sign that it's stable. In the other limit, if its carbon can also become graphite with no barrier, which may be too easy, the precursor alone first goes on depositing at 100 °C in rev-vdW-DF2. Only bare C atoms and chains become graphite, so any other fragments can jam the face, and delay that by over 100 K.", "rev-vdW-DF2": 373.0, "r²SCAN+rVV10": 373.0, "optB88-vdW": 373.0}, {"member": "Mo(acac)3", "note": "No temperature can be given in r²SCAN+rVV10 and RPBE. In rev-vdW-DF2 it may lie at a temperature above 673 K whose equations couldn't be integrated. As the precursor lands, a ligand already lets go of much of its hold on the metal, so its binding includes that, and its first barriers aren't those of the whole molecule. Whether a search finds such a form is partly chance, and can make similar precursors' binding differ by over 2 eV. The precursor's carbon has no sink in the model's main runs, so any that stays shuts the face, and limits the growth by assumption. A lack of deposition by the precursor alone, or a window's upper end, is therefore no sign that it's stable. In the other limit, if its carbon can also become graphite with no barrier, which may be too easy, the precursor alone first goes on depositing at 625 °C in rev-vdW-DF2. Only bare C atoms and chains become graphite, so any other fragments can jam the face, and delay that by over 100 K. In rev-vdW-DF2 the equations couldn't be integrated at some temperatures up to 400 °C, which count as giving no growth. Near or below the simulated amounts of C* and O*, DFT's layers rebuild the face or react, so their saturation is unsure, and a real face may go on reacting.", "rev-vdW-DF2": 898.0, "optB88-vdW": 898.0}, {"member": "MoCp(CO)2(NO)", "note": "In rev-vdW-DF2 and optB88-vdW it may lie at a temperature above 673 K whose equations couldn't be integrated. The precursor's carbon has no sink in the model's main runs, so any that stays shuts the face, and limits the growth by assumption. A lack of deposition by the precursor alone, or a window's upper end, is therefore no sign that it's stable. In the other limit, if its carbon can also become graphite with no barrier, which may be too easy, the precursor alone first goes on depositing at 575 °C in rev-vdW-DF2. Only bare C atoms and chains become graphite, so any other fragments can jam the face, and delay that by over 100 K. In rev-vdW-DF2 the equations couldn't be integrated at some temperatures up to 400 °C, which count as giving no growth. Near or below the simulated amounts of C* and O*, DFT's layers rebuild the face or react, so their saturation is unsure, and a real face may go on reacting.", "rev-vdW-DF2": 848.0, "r²SCAN+rVV10": 923.0, "optB88-vdW": 823.0, "RPBE": 873.0}, {"member": "MoCp2Cl2", "note": "As the precursor lands, a ligand already lets go of much of its hold on the metal, so its binding includes that, and its first barriers aren't those of the whole molecule. Whether a search finds such a form is partly chance, and can make similar precursors' binding differ by over 2 eV. The precursor's carbon has no sink in the model's main runs, so any that stays shuts the face, and limits the growth by assumption. A lack of deposition by the precursor alone, or a window's upper end, is therefore no sign that it's stable. In the other limit, if its carbon can also become graphite with no barrier, which may be too easy, the precursor alone first goes on depositing at 400 °C in rev-vdW-DF2. Only bare C atoms and chains become graphite, so any other fragments can jam the face, and delay that by over 100 K.", "rev-vdW-DF2": 673.0, "r²SCAN+rVV10": 548.0, "optB88-vdW": 673.0, "RPBE": 698.0}, {"member": "MoH2(EtCp)2", "note": "As the precursor lands, a ligand already lets go of much of its hold on the metal, so its binding includes that, and its first barriers aren't those of the whole molecule. Whether a search finds such a form is partly chance, and can make similar precursors' binding differ by over 2 eV. The precursor's carbon has no sink in the model's main runs, so any that stays shuts the face, and limits the growth by assumption. A lack of deposition by the precursor alone, or a window's upper end, is therefore no sign that it's stable. In the other limit, if its carbon can also become graphite with no barrier, which may be too easy, the precursor alone first goes on depositing at 200 °C in rev-vdW-DF2. Only bare C atoms and chains become graphite, so any other fragments can jam the face, and delay that by over 100 K.", "rev-vdW-DF2": 473.0, "r²SCAN+rVV10": 498.0, "optB88-vdW": 473.0, "RPBE": 423.0}, {"member": "MoH2Cp2", "note": "With shared crowding, 473 K. As the precursor lands, a ligand already lets go of much of its hold on the metal, so its binding includes that, and its first barriers aren't those of the whole molecule. Whether a search finds such a form is partly chance, and can make similar precursors' binding differ by over 2 eV. The precursor's carbon has no sink in the model's main runs, so any that stays shuts the face, and limits the growth by assumption. A lack of deposition by the precursor alone, or a window's upper end, is therefore no sign that it's stable. In the other limit, if its carbon can also become graphite with no barrier, which may be too easy, the precursor alone first goes on depositing at 75 °C in rev-vdW-DF2. Only bare C atoms and chains become graphite, so any other fragments can jam the face, and delay that by over 100 K. In rev-vdW-DF2 the equations couldn't be integrated at some temperatures up to 400 °C, which count as giving no growth. Near or below the simulated amounts of C*, DFT's layers rebuild the face or react, so their saturation is unsure, and a real face may go on reacting.", "rev-vdW-DF2": 348.0, "r²SCAN+rVV10": 373.0, "optB88-vdW": 448.0, "RPBE": 373.0}, {"member": "MoHCp(CO)3", "note": "With shared crowding, 473 K. The precursor's carbon has no sink in the model's main runs, so any that stays shuts the face, and limits the growth by assumption. A lack of deposition by the precursor alone, or a window's upper end, is therefore no sign that it's stable. In the other limit, if its carbon can also become graphite with no barrier, which may be too easy, the precursor alone first goes on depositing at 250 °C in rev-vdW-DF2. Only bare C atoms and chains become graphite, so any other fragments can jam the face, and delay that by over 100 K. In rev-vdW-DF2 the equations couldn't be integrated at some temperatures up to 400 °C, which count as giving no growth. Near or below the simulated amounts of O*, DFT's layers rebuild the face or react, so their saturation is unsure, and a real face may go on reacting.", "rev-vdW-DF2": 523.0, "r²SCAN+rVV10": 548.0, "optB88-vdW": 498.0, "RPBE": 423.0}, {"member": "MoO2(acac)2", "note": "No temperature can be given in r²SCAN+rVV10 and RPBE. The precursor's carbon has no sink in the model's main runs, so any that stays shuts the face, and limits the growth by assumption. A lack of deposition by the precursor alone, or a window's upper end, is therefore no sign that it's stable. In the other limit, if its carbon can also become graphite with no barrier, which may be too easy, the precursor alone first goes on depositing at 625 °C in rev-vdW-DF2. Only bare C atoms and chains become graphite, so any other fragments can jam the face, and delay that by over 100 K. Near or below the simulated amounts of O*, DFT's layers rebuild the face or react, so their saturation is unsure, and a real face may go on reacting.", "rev-vdW-DF2": 898.0, "optB88-vdW": 898.0}]}, {"quantity": "the width of the film's window of self-limited growth up to 400 °C, in K (25 for each temperature in it)", "methods_and_checks": ["Our own mean-field simulations of thermal ALD on one face of the film, every 25 °C from 50 to 650 °C, with rate constants from plane-wave DFT: rev-vdW-DF2's structures and vibrations, and each functional's single points. Doses are 10 Pa of the precursor for 2 s and 100 Pa of each co-reactant for 10 s. optB88-vdW is close kin to rev-vdW-DF2, and RPBE has no dispersion, which can give a molecule a false barrier to landing. The model has only the film's own surface and buries free carbon only where a quantity says so, so it can miss the decomposition that ends a real window. It assumes that by-products never return, so that an uphill cycle can run, that a dose of Si or B limits itself, and that just one layer of a compound film can react in a cycle, and mixes freely. It also assumes that H and a co-reactant's own species don't crowd the precursor's, though in DFT's layers they do. Many windows rest on that, so a note gives rev-vdW-DF2's value with shared crowding where it differs. Each cycle has its own list of steps, whose choice can change a carbon-bearing precursor's growth hundreds of times, and decide whether there is any. A full layer can jam, since a step's products need their whole size in it, which can give a false lack of growth. Growth can be very sensitive to those sizes: making one residue 7% smaller cut one cycle's a hundredfold, and giving fragments that differ only in H their own sizes, in place of one, moved some onsets by over 200 K, in several functionals alike. Growth counts as the film's where it's near its composition, the precursor doesn't go on depositing with its residues, and no one foreign solid stays favoured, with over one atom a nm² of its foreign elements on the face, through all the doses (in unlimited growth, the precursor's) of the last cycle, or of most of the last ones where they swing. One usually is after some dose, so a real film may be impure. Growth doesn't count as self-limited where a longer dose of the precursor, or of a co-reactant with Al or Zn, was found to raise the deposit steeply, to several layers. All four functionals put every checked deposition from a halide, a carbonyl or RuO4 too far uphill, by about half of its enthalpy's mean size, so a lack of growth, or etching, may be false even where they agree. This model missed our pass mark against published processes (70% of each outcome right, and temperatures within 50 K, better than guessing their median and 75% in order). So did an earlier version, whose cases guided its changes. It ran at its own doses, on flat faces, and is fitted to no case, but wasn't built blind to any. Growth counted, self-limited or not, at any temperature that the paper tried, unless one foreign solid stayed favoured. The figures are rev-vdW-DF2's. Its new cases are too few for a pass. Of 6 processes that grew the metal, it grew it in 3, but all of those are just old cases with one more dose. In 6 that grew an oxide or a nitride, it grew no metal, but nothing else either. For 7 precursors, its temperatures of decomposition were a mean 219 K from the published ones (42% of the absolute temperature; +162 K with its sign), or 120 K (23%; +40 K) if their carbon can become graphite, against 85 K for guessing their median. Many of the published ones are only upper bounds, and one is disputed. On the old cases, which are no test of the changes, it grew the metal in 19 of the 24 that did (RPBE in 4, and rev-vdW-DF2 in 2 if every adsorbate crowds every other), and wrongly in 3 of the 11 that didn't. It was off by 78 K (16%; +58 K) in 18 lowest reported temperatures of growth, against 47 K for guessing, and by 267 K (50%; +255 K) in 8 of decomposition, or 126 K (24%; +37 K) with graphite, against 86 K. Temperatures outside 50 to 650 °C count as those ends, and without graphite 9 of the 15 precursors didn't decompose below 650 °C. Most of the processes that grew the metal burn the ligands of Ru, Rh or Ir, and none confirms the model's growth from a chloride, or of a silicide or an aluminide. The model also missed our pass mark on published processes for Co, Cu, Ni, Pt, W and four nitrides, with no silicide or aluminide among them. They were listed beforehand, but the model was then changed after runs on closely related cycles, and a few weren't calculated. In rev-vdW-DF2 it grew the metal in 13 of 15 that did (7 if every adsorbate crowds every other, and 4 in RPBE), though two of those were only a Cu precursor's own decomposition. The count stayed at 13 until more of nitrogen's steps were added, which made it 14, but that came after these results had been seen, so the gain is no test. It grew the metal in just 2 of 12 more that had been set aside as poorer tests. It grew a conducting nitride in 2 of 10 that did, and only from 450 °C. Of 28 that gave an oxide, another nitride or nothing, it wrongly grew the conductor in 11 (4 with that crowding), and nothing in 14. With O₂ or O₃ as the only co-reactant, all 12 processes of Co, Cu, Ni and W really gave oxides, but it gave the metal in 7. It was off by a mean 122 K (23% of the absolute temperature; +89 K with its sign) in 11 lowest reported temperatures of growth, most of all on the nitrides, against 79 K for guessing their median. In 11 temperatures of decomposition, many only bounds and none on Cu or Ni, it was off by 264 K (51%; +264 K), or 135 K (26%; +84 K) with graphite, against 66 K. Those figures count as 650 °C the 2 that didn't grow below that, and the 7 that didn't decompose (1 with graphite)."], "members": [{"member": "Mo((CH3)3CN)2(N(CH3)2)2", "note": "The precursor's carbon has no sink in the model's main runs, so any that stays shuts the face, and limits the growth by assumption. A lack of deposition by the precursor alone, or a window's upper end, is therefore no sign that it's stable. In the other limit, if its carbon can also become graphite with no barrier, which may be too easy, the precursor alone first goes on depositing at 550 °C in rev-vdW-DF2. Only bare C atoms and chains become graphite, so any other fragments can jam the face, and delay that by over 100 K. In rev-vdW-DF2 and optB88-vdW the equations couldn't be integrated at some temperatures up to 400 °C, which count as giving no growth. Near or below the simulated amounts of O*, DFT's layers rebuild the face or react, so their saturation is unsure, and a real face may go on reacting.", "rev-vdW-DF2": 0.0, "r²SCAN+rVV10": 0.0, "optB88-vdW": 0.0, "RPBE": 0.0}, {"member": "Mo((CH3)3CN)2Cl2", "note": "The precursor's carbon has no sink in the model's main runs, so any that stays shuts the face, and limits the growth by assumption. A lack of deposition by the precursor alone, or a window's upper end, is therefore no sign that it's stable. In the other limit, if its carbon can also become graphite with no barrier, which may be too easy, the precursor alone first goes on depositing at 625 °C in rev-vdW-DF2. Only bare C atoms and chains become graphite, so any other fragments can jam the face, and delay that by over 100 K. Near or below the simulated amounts of O*, DFT's layers rebuild the face or react, so their saturation is unsure, and a real face may go on reacting.", "rev-vdW-DF2": 0.0, "r²SCAN+rVV10": 0.0, "optB88-vdW": 0.0, "RPBE": 0.0}, {"member": "Mo(C6H6)(CO)3", "note": "The precursor's carbon has no sink in the model's main runs, so any that stays shuts the face, and limits the growth by assumption. A lack of deposition by the precursor alone, or a window's upper end, is therefore no sign that it's stable. In the other limit, if its carbon can also become graphite with no barrier, which may be too easy, the precursor alone first goes on depositing at 225 °C in rev-vdW-DF2. Only bare C atoms and chains become graphite, so any other fragments can jam the face, and delay that by over 100 K. Growth counts as self-limited at 575 to 650 °C in r²SCAN+rVV10, but may not be saturated, since at up to 100 K less the deposit rises steeply with a longer dose. Near or below the simulated amounts of O*, DFT's layers rebuild the face or react, so their saturation is unsure, and a real face may go on reacting.", "rev-vdW-DF2": 0.0, "r²SCAN+rVV10": 0.0, "optB88-vdW": 0.0, "RPBE": 0.0}, {"member": "Mo(C6H6)2", "note": "The precursor's carbon has no sink in the model's main runs, so any that stays shuts the face, and limits the growth by assumption. A lack of deposition by the precursor alone, or a window's upper end, is therefore no sign that it's stable. In the other limit, if its carbon can also become graphite with no barrier, which may be too easy, the precursor alone first goes on depositing at 150 °C in rev-vdW-DF2. Only bare C atoms and chains become graphite, so any other fragments can jam the face, and delay that by over 100 K. Near or below the simulated amounts of O*, DFT's layers rebuild the face or react, so their saturation is unsure, and a real face may go on reacting.", "rev-vdW-DF2": 0.0, "r²SCAN+rVV10": 0.0, "optB88-vdW": 0.0, "RPBE": 0.0}, {"member": "Mo(CH2CHCH2)4", "note": "As the precursor lands, a ligand already lets go of much of its hold on the metal, so its binding includes that, and its first barriers aren't those of the whole molecule. Whether a search finds such a form is partly chance, and can make similar precursors' binding differ by over 2 eV. The precursor's carbon has no sink in the model's main runs, so any that stays shuts the face, and limits the growth by assumption. A lack of deposition by the precursor alone, or a window's upper end, is therefore no sign that it's stable. In the other limit, if its carbon can also become graphite with no barrier, which may be too easy, the precursor alone first goes on depositing at 325 °C in rev-vdW-DF2. Only bare C atoms and chains become graphite, so any other fragments can jam the face, and delay that by over 100 K. In rev-vdW-DF2, r²SCAN+rVV10 and optB88-vdW the equations couldn't be integrated at some temperatures up to 400 °C, which count as giving no growth. Near or below the simulated amounts of O*, DFT's layers rebuild the face or react, so their saturation is unsure, and a real face may go on reacting.", "rev-vdW-DF2": 0.0, "r²SCAN+rVV10": 0.0, "optB88-vdW": 0.0, "RPBE": 0.0}, {"member": "Mo(CH2CHCH2)Cp(CO)2", "note": "As the precursor lands, a ligand already lets go of much of its hold on the metal, so its binding includes that, and its first barriers aren't those of the whole molecule. Whether a search finds such a form is partly chance, and can make similar precursors' binding differ by over 2 eV. The precursor's carbon has no sink in the model's main runs, so any that stays shuts the face, and limits the growth by assumption. A lack of deposition by the precursor alone, or a window's upper end, is therefore no sign that it's stable. In the other limit, if its carbon can also become graphite with no barrier, which may be too easy, the precursor alone first goes on depositing at 525 °C in rev-vdW-DF2. Only bare C atoms and chains become graphite, so any other fragments can jam the face, and delay that by over 100 K. In rev-vdW-DF2 and r²SCAN+rVV10 the equations couldn't be integrated at some temperatures up to 400 °C, which count as giving no growth. Near or below the simulated amounts of O*, DFT's layers rebuild the face or react, so their saturation is unsure, and a real face may go on reacting.", "rev-vdW-DF2": 0.0, "r²SCAN+rVV10": 0.0, "optB88-vdW": 0.0, "RPBE": 0.0}, {"member": "Mo(CH2CHCHCH2)3", "note": "As the precursor lands, a ligand already lets go of much of its hold on the metal, so its binding includes that, and its first barriers aren't those of the whole molecule. Whether a search finds such a form is partly chance, and can make similar precursors' binding differ by over 2 eV. The precursor's carbon has no sink in the model's main runs, so any that stays shuts the face, and limits the growth by assumption. A lack of deposition by the precursor alone, or a window's upper end, is therefore no sign that it's stable. In the other limit, if its carbon can also become graphite with no barrier, which may be too easy, the precursor alone first goes on depositing at 125 °C in rev-vdW-DF2. Only bare C atoms and chains become graphite, so any other fragments can jam the face, and delay that by over 100 K. In rev-vdW-DF2, r²SCAN+rVV10 and optB88-vdW the equations couldn't be integrated at some temperatures up to 400 °C, which count as giving no growth. Near or below the simulated amounts of O*, DFT's layers rebuild the face or react, so their saturation is unsure, and a real face may go on reacting.", "rev-vdW-DF2": 0.0, "r²SCAN+rVV10": 0.0, "optB88-vdW": 0.0, "RPBE": 0.0}, {"member": "Mo(CO)6", "note": "The precursor's carbon has no sink in the model's main runs, so any that stays shuts the face, and limits the growth by assumption. A lack of deposition by the precursor alone, or a window's upper end, is therefore no sign that it's stable. In the other limit, if its carbon can also become graphite with no barrier, which may be too easy, the precursor alone first goes on depositing at 125 °C in rev-vdW-DF2. Only bare C atoms and chains become graphite, so any other fragments can jam the face, and delay that by over 100 K. In rev-vdW-DF2, r²SCAN+rVV10 and optB88-vdW the equations couldn't be integrated at some temperatures up to 400 °C, which count as giving no growth. Near or below the simulated amounts of O*, DFT's layers rebuild the face or react, so their saturation is unsure, and a real face may go on reacting.", "rev-vdW-DF2": 0.0, "r²SCAN+rVV10": 0.0, "optB88-vdW": 0.0, "RPBE": 0.0}, {"member": "Mo(N(CH3)2)4", "note": "The precursor's carbon has no sink in the model's main runs, so any that stays shuts the face, and limits the growth by assumption. A lack of deposition by the precursor alone, or a window's upper end, is therefore no sign that it's stable. In the other limit, if its carbon can also become graphite with no barrier, which may be too easy, the precursor alone first goes on depositing at 525 °C in rev-vdW-DF2. Only bare C atoms and chains become graphite, so any other fragments can jam the face, and delay that by over 100 K. In rev-vdW-DF2, r²SCAN+rVV10 and optB88-vdW the equations couldn't be integrated at some temperatures up to 400 °C, which count as giving no growth. Near or below the simulated amounts of O*, DFT's layers rebuild the face or react, so their saturation is unsure, and a real face may go on reacting.", "rev-vdW-DF2": 0.0, "r²SCAN+rVV10": 0.0, "optB88-vdW": 0.0, "RPBE": 0.0}, {"member": "Mo(PF3)6", "note": "In rev-vdW-DF2, r²SCAN+rVV10 and optB88-vdW the equations couldn't be integrated at some temperatures up to 400 °C, which count as giving no growth. Near or below the simulated amounts of O*, DFT's layers rebuild the face or react, so their saturation is unsure, and a real face may go on reacting.", "rev-vdW-DF2": 0.0, "r²SCAN+rVV10": 0.0, "optB88-vdW": 0.0, "RPBE": 0.0}, {"member": "Mo(PhEt)2", "note": "The precursor's carbon has no sink in the model's main runs, so any that stays shuts the face, and limits the growth by assumption. A lack of deposition by the precursor alone, or a window's upper end, is therefore no sign that it's stable. In the other limit, if its carbon can also become graphite with no barrier, which may be too easy, the precursor alone first goes on depositing at 200 °C in rev-vdW-DF2. Only bare C atoms and chains become graphite, so any other fragments can jam the face, and delay that by over 100 K. Near or below the simulated amounts of O*, DFT's layers rebuild the face or react, so their saturation is unsure, and a real face may go on reacting.", "rev-vdW-DF2": 0.0, "r²SCAN+rVV10": 0.0, "optB88-vdW": 0.0, "RPBE": 0.0}, {"member": "Mo(PhMe)2", "note": "The precursor's carbon has no sink in the model's main runs, so any that stays shuts the face, and limits the growth by assumption. A lack of deposition by the precursor alone, or a window's upper end, is therefore no sign that it's stable. In the other limit, if its carbon can also become graphite with no barrier, which may be too easy, the precursor alone first goes on depositing at 100 °C in rev-vdW-DF2. Only bare C atoms and chains become graphite, so any other fragments can jam the face, and delay that by over 100 K. Near or below the simulated amounts of O*, DFT's layers rebuild the face or react, so their saturation is unsure, and a real face may go on reacting.", "rev-vdW-DF2": 0.0, "r²SCAN+rVV10": 0.0, "optB88-vdW": 0.0, "RPBE": 0.0}, {"member": "Mo(acac)3", "note": "As the precursor lands, a ligand already lets go of much of its hold on the metal, so its binding includes that, and its first barriers aren't those of the whole molecule. Whether a search finds such a form is partly chance, and can make similar precursors' binding differ by over 2 eV. The precursor's carbon has no sink in the model's main runs, so any that stays shuts the face, and limits the growth by assumption. A lack of deposition by the precursor alone, or a window's upper end, is therefore no sign that it's stable. In the other limit, if its carbon can also become graphite with no barrier, which may be too easy, the precursor alone first goes on depositing at 625 °C in rev-vdW-DF2. Only bare C atoms and chains become graphite, so any other fragments can jam the face, and delay that by over 100 K. In rev-vdW-DF2 the equations couldn't be integrated at some temperatures up to 400 °C, which count as giving no growth. Near or below the simulated amounts of C* and O*, DFT's layers rebuild the face or react, so their saturation is unsure, and a real face may go on reacting.", "rev-vdW-DF2": 0.0, "r²SCAN+rVV10": 0.0, "optB88-vdW": 0.0, "RPBE": 0.0}, {"member": "MoBr4", "note": "At 525 °C in RPBE the deposit rises in step with the precursor's dose, though the precursor alone deposits almost nothing. That run has only the shared steps, and may crowd the precursor's own O, N or Si differently, so either result may be false. In rev-vdW-DF2 and r²SCAN+rVV10 the equations couldn't be integrated at some temperatures up to 400 °C, which count as giving no growth. Growth counts as self-limited at 550 to 575 °C in RPBE, but may not be saturated, since at up to 100 K less the deposit rises steeply with a longer dose. Near or below the simulated amounts of C*, DFT's layers rebuild the face or react, so their saturation is unsure, and a real face may go on reacting.", "rev-vdW-DF2": 0.0, "r²SCAN+rVV10": 0.0, "optB88-vdW": 0.0, "RPBE": 0.0}, {"member": "MoCl4", "note": "Near or below the simulated amounts of O*, DFT's layers rebuild the face or react, so their saturation is unsure, and a real face may go on reacting.", "rev-vdW-DF2": 0.0, "r²SCAN+rVV10": 0.0, "optB88-vdW": 0.0, "RPBE": 0.0}, {"member": "MoCl5", "note": "MoCl4 leaves as fast as its vapour pressure in the model allows at 50 °C in optB88-vdW. That rate is an upper bound, and the pressure can be several powers of ten off, so any etching, onset or end of growth there is unsure. Near or below the simulated amounts of O*, DFT's layers rebuild the face or react, so their saturation is unsure, and a real face may go on reacting.", "rev-vdW-DF2": 0.0, "r²SCAN+rVV10": 0.0, "optB88-vdW": 0.0, "RPBE": 0.0}, {"member": "MoCp(CO)2(NO)", "note": "The precursor's carbon has no sink in the model's main runs, so any that stays shuts the face, and limits the growth by assumption. A lack of deposition by the precursor alone, or a window's upper end, is therefore no sign that it's stable. In the other limit, if its carbon can also become graphite with no barrier, which may be too easy, the precursor alone first goes on depositing at 575 °C in rev-vdW-DF2. Only bare C atoms and chains become graphite, so any other fragments can jam the face, and delay that by over 100 K. In rev-vdW-DF2 the equations couldn't be integrated at some temperatures up to 400 °C, which count as giving no growth. Near or below the simulated amounts of C* and O*, DFT's layers rebuild the face or react, so their saturation is unsure, and a real face may go on reacting.", "rev-vdW-DF2": 0.0, "r²SCAN+rVV10": 0.0, "optB88-vdW": 0.0, "RPBE": 0.0}, {"member": "MoCp2Cl2", "note": "As the precursor lands, a ligand already lets go of much of its hold on the metal, so its binding includes that, and its first barriers aren't those of the whole molecule. Whether a search finds such a form is partly chance, and can make similar precursors' binding differ by over 2 eV. The precursor's carbon has no sink in the model's main runs, so any that stays shuts the face, and limits the growth by assumption. A lack of deposition by the precursor alone, or a window's upper end, is therefore no sign that it's stable. In the other limit, if its carbon can also become graphite with no barrier, which may be too easy, the precursor alone first goes on depositing at 400 °C in rev-vdW-DF2. Only bare C atoms and chains become graphite, so any other fragments can jam the face, and delay that by over 100 K. Near or below the simulated amounts of O*, DFT's layers rebuild the face or react, so their saturation is unsure, and a real face may go on reacting.", "rev-vdW-DF2": 0.0, "r²SCAN+rVV10": 0.0, "optB88-vdW": 0.0, "RPBE": 0.0}, {"member": "MoF5", "note": "In rev-vdW-DF2 and r²SCAN+rVV10 the equations couldn't be integrated at some temperatures up to 400 °C, which count as giving no growth. MoF4 leaves as fast as its vapour pressure in the model allows at 100 °C in rev-vdW-DF2; 175 to 225 °C in r²SCAN+rVV10; 150 to 175 °C in optB88-vdW. That rate is an upper bound, and the pressure can be several powers of ten off, so any etching, onset or end of growth there is unsure. Near or below the simulated amounts of C* and O*, DFT's layers rebuild the face or react, so their saturation is unsure, and a real face may go on reacting.", "rev-vdW-DF2": 0.0, "r²SCAN+rVV10": 0.0, "optB88-vdW": 0.0, "RPBE": 0.0}, {"member": "MoF6", "note": "Near or below the simulated amounts of O*, DFT's layers rebuild the face or react, so their saturation is unsure, and a real face may go on reacting.", "rev-vdW-DF2": 0.0, "r²SCAN+rVV10": 0.0, "optB88-vdW": 0.0, "RPBE": 0.0}, {"member": "MoH2(EtCp)2", "note": "As the precursor lands, a ligand already lets go of much of its hold on the metal, so its binding includes that, and its first barriers aren't those of the whole molecule. Whether a search finds such a form is partly chance, and can make similar precursors' binding differ by over 2 eV. The precursor's carbon has no sink in the model's main runs, so any that stays shuts the face, and limits the growth by assumption. A lack of deposition by the precursor alone, or a window's upper end, is therefore no sign that it's stable. In the other limit, if its carbon can also become graphite with no barrier, which may be too easy, the precursor alone first goes on depositing at 200 °C in rev-vdW-DF2. Only bare C atoms and chains become graphite, so any other fragments can jam the face, and delay that by over 100 K. Near or below the simulated amounts of O*, DFT's layers rebuild the face or react, so their saturation is unsure, and a real face may go on reacting.", "rev-vdW-DF2": 0.0, "r²SCAN+rVV10": 0.0, "optB88-vdW": 0.0, "RPBE": 0.0}, {"member": "MoH2Cp2", "note": "As the precursor lands, a ligand already lets go of much of its hold on the metal, so its binding includes that, and its first barriers aren't those of the whole molecule. Whether a search finds such a form is partly chance, and can make similar precursors' binding differ by over 2 eV. The precursor's carbon has no sink in the model's main runs, so any that stays shuts the face, and limits the growth by assumption. A lack of deposition by the precursor alone, or a window's upper end, is therefore no sign that it's stable. In the other limit, if its carbon can also become graphite with no barrier, which may be too easy, the precursor alone first goes on depositing at 75 °C in rev-vdW-DF2. Only bare C atoms and chains become graphite, so any other fragments can jam the face, and delay that by over 100 K. In rev-vdW-DF2 the equations couldn't be integrated at some temperatures up to 400 °C, which count as giving no growth. Near or below the simulated amounts of C* and O*, DFT's layers rebuild the face or react, so their saturation is unsure, and a real face may go on reacting.", "rev-vdW-DF2": 0.0, "r²SCAN+rVV10": 0.0, "optB88-vdW": 0.0, "RPBE": 0.0}, {"member": "MoHCp(CO)3", "note": "The precursor's carbon has no sink in the model's main runs, so any that stays shuts the face, and limits the growth by assumption. A lack of deposition by the precursor alone, or a window's upper end, is therefore no sign that it's stable. In the other limit, if its carbon can also become graphite with no barrier, which may be too easy, the precursor alone first goes on depositing at 250 °C in rev-vdW-DF2. Only bare C atoms and chains become graphite, so any other fragments can jam the face, and delay that by over 100 K. In rev-vdW-DF2 the equations couldn't be integrated at some temperatures up to 400 °C, which count as giving no growth. Near or below the simulated amounts of O*, DFT's layers rebuild the face or react, so their saturation is unsure, and a real face may go on reacting.", "rev-vdW-DF2": 0.0, "r²SCAN+rVV10": 0.0, "optB88-vdW": 0.0, "RPBE": 0.0}, {"member": "MoI4", "note": "MoI3 leaves as fast as its vapour pressure in the model allows at 400 to 425 °C in rev-vdW-DF2; 425 to 525 °C in r²SCAN+rVV10; 425 to 450 °C in optB88-vdW. That rate is an upper bound, and the pressure can be several powers of ten off, so any etching, onset or end of growth there is unsure. In rev-vdW-DF2 MoI4's dose is over 10,000 times its vapour pressure at 50 to 75 °C, so it would probably just condense there. The model doesn't let it, so any growth there may be false. Near or below the simulated amounts of O*, DFT's layers rebuild the face or react, so their saturation is unsure, and a real face may go on reacting.", "rev-vdW-DF2": 0.0, "r²SCAN+rVV10": 0.0, "optB88-vdW": 0.0, "RPBE": 0.0}, {"member": "MoO2(acac)2", "note": "The precursor's carbon has no sink in the model's main runs, so any that stays shuts the face, and limits the growth by assumption. A lack of deposition by the precursor alone, or a window's upper end, is therefore no sign that it's stable. In the other limit, if its carbon can also become graphite with no barrier, which may be too easy, the precursor alone first goes on depositing at 625 °C in rev-vdW-DF2. Only bare C atoms and chains become graphite, so any other fragments can jam the face, and delay that by over 100 K. Near or below the simulated amounts of O*, DFT's layers rebuild the face or react, so their saturation is unsure, and a real face may go on reacting.", "rev-vdW-DF2": 0.0, "r²SCAN+rVV10": 0.0, "optB88-vdW": 0.0, "RPBE": 0.0}, {"member": "MoO2Br2", "note": "Near or below the simulated amounts of O*, DFT's layers rebuild the face or react, so their saturation is unsure, and a real face may go on reacting.", "rev-vdW-DF2": 0.0, "r²SCAN+rVV10": 0.0, "optB88-vdW": 0.0, "RPBE": 0.0}, {"member": "MoO2Cl2", "note": "Near or below the simulated amounts of O*, DFT's layers rebuild the face or react, so their saturation is unsure, and a real face may go on reacting.", "rev-vdW-DF2": 0.0, "r²SCAN+rVV10": 0.0, "optB88-vdW": 0.0, "RPBE": 0.0}, {"member": "MoO2F2", "note": "Near or below the simulated amounts of O*, DFT's layers rebuild the face or react, so their saturation is unsure, and a real face may go on reacting.", "rev-vdW-DF2": 0.0, "r²SCAN+rVV10": 0.0, "optB88-vdW": 0.0, "RPBE": 0.0}, {"member": "MoO2I2", "note": "In rev-vdW-DF2 MoO2I2's dose is over 10,000 times its vapour pressure at 50 to 75 °C, so it would probably just condense there. The model doesn't let it, so any growth there may be false. Near or below the simulated amounts of O*, DFT's layers rebuild the face or react, so their saturation is unsure, and a real face may go on reacting.", "rev-vdW-DF2": 0.0, "r²SCAN+rVV10": 0.0, "optB88-vdW": 0.0, "RPBE": 0.0}, {"member": "MoOCl3", "note": "MoCl3 or MoCl4 or MoOCl2 leaves as fast as its vapour pressure in the model allows at 50 to 150 and 350 to 375 °C in optB88-vdW. That rate is an upper bound, and the pressure can be several powers of ten off, so any etching, onset or end of growth there is unsure. Near or below the simulated amounts of O*, DFT's layers rebuild the face or react, so their saturation is unsure, and a real face may go on reacting.", "rev-vdW-DF2": 0.0, "r²SCAN+rVV10": 0.0, "optB88-vdW": 0.0, "RPBE": 0.0}, {"member": "MoOCl4", "note": "Near or below the simulated amounts of O*, DFT's layers rebuild the face or react, so their saturation is unsure, and a real face may go on reacting.", "rev-vdW-DF2": 0.0, "r²SCAN+rVV10": 0.0, "optB88-vdW": 0.0, "RPBE": 0.0}, {"member": "MoOF4", "note": "Near or below the simulated amounts of O*, DFT's layers rebuild the face or react, so their saturation is unsure, and a real face may go on reacting.", "rev-vdW-DF2": 0.0, "r²SCAN+rVV10": 0.0, "optB88-vdW": 0.0, "RPBE": 0.0}], "agreement": {"margin": 25.0, "all methods but RPBE": {"on_each_member's_sign": {"agree": 0, "disagree": 0, "too_close_to_tell": 32}, "on_each_pair's_order": {"agree": 0, "disagree": 0, "too_close_to_tell": 496}}, "all methods": {"on_each_member's_sign": {"agree": 0, "disagree": 0, "too_close_to_tell": 32}, "on_each_pair's_order": {"agree": 0, "disagree": 0, "too_close_to_tell": 496}}, "r²SCAN+rVV10 against rev-vdW-DF2": {"on_each_member's_sign": {"agree": 0, "disagree": 0, "too_close_to_tell": 32}, "on_each_pair's_order": {"agree": 0, "disagree": 0, "too_close_to_tell": 496}, "mean_difference": 0.0, "mean_absolute_difference_as_percent_of_the_mean_size": null, "mean_absolute_difference_in_changes_between_members_as_percent_of_their_mean_size": null}, "optB88-vdW against rev-vdW-DF2": {"on_each_member's_sign": {"agree": 0, "disagree": 0, "too_close_to_tell": 32}, "on_each_pair's_order": {"agree": 0, "disagree": 0, "too_close_to_tell": 496}, "mean_difference": 0.0, "mean_absolute_difference_as_percent_of_the_mean_size": null, "mean_absolute_difference_in_changes_between_members_as_percent_of_their_mean_size": null}, "RPBE against rev-vdW-DF2": {"on_each_member's_sign": {"agree": 0, "disagree": 0, "too_close_to_tell": 32}, "on_each_pair's_order": {"agree": 0, "disagree": 0, "too_close_to_tell": 496}, "mean_difference": 0.0, "mean_absolute_difference_as_percent_of_the_mean_size": null, "mean_absolute_difference_in_changes_between_members_as_percent_of_their_mean_size": null}}}]}